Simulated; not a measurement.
{"series": "Thermal ALD on Rh(111) with O2", "what_changes": "the metal's precursor", "about": "These values are gathered from the members' own records, and the series may have further members that aren't given here. A pair of members is compared in the methods that have both. The methods disagree on it if two put it in opposite orders, each by more than any stated margin, and it's otherwise too close to tell if one is within that margin. Signs are counted likewise. A percentage is null where the mean size is within the margin. Agreement between methods doesn't show that they're right.", "quantities": [{"quantity": "the lowest temperature at which the film grows, limited or not, in K", "methods_and_checks": ["Our own mean-field simulations of thermal ALD on one face of the film, every 25 °C from 50 to 650 °C, with rate constants from plane-wave DFT: rev-vdW-DF2's structures and vibrations, and each functional's single points. Doses are 10 Pa of the precursor for 2 s and 100 Pa of each co-reactant for 10 s. optB88-vdW is close kin to rev-vdW-DF2, and RPBE has no dispersion, which can give a molecule a false barrier to landing. The model has only the film's own surface and buries free carbon only where a quantity says so, so it can miss the decomposition that ends a real window. It assumes that by-products never return, so that an uphill cycle can run, that a dose of Si or B limits itself, and that just one layer of a compound film can react in a cycle, and mixes freely. It also assumes that H and a co-reactant's own species don't crowd the precursor's, though in DFT's layers they do. Many windows rest on that, so a note gives rev-vdW-DF2's value with shared crowding where it differs. Each cycle has its own list of steps, whose choice can change a carbon-bearing precursor's growth hundreds of times, and decide whether there is any. A full layer can jam, since a step's products need their whole size in it, which can give a false lack of growth. Growth can be very sensitive to those sizes: making one residue 7% smaller cut one cycle's a hundredfold, and giving fragments that differ only in H their own sizes, in place of one, moved some onsets by over 200 K, in several functionals alike. Growth counts as the film's where it's near its composition, the precursor doesn't go on depositing with its residues, and no one foreign solid stays favoured, with over one atom a nm² of its foreign elements on the face, through all the doses (in unlimited growth, the precursor's) of the last cycle, or of most of the last ones where they swing. One usually is after some dose, so a real film may be impure. Growth doesn't count as self-limited where a longer dose of the precursor, or of a co-reactant with Al or Zn, was found to raise the deposit steeply, to several layers. All four functionals put every checked deposition from a halide, a carbonyl or RuO4 too far uphill, by about half of its enthalpy's mean size, so a lack of growth, or etching, may be false even where they agree. This model missed our pass mark against published processes (70% of each outcome right, and temperatures within 50 K, better than guessing their median and 75% in order). So did an earlier version, whose cases guided its changes. It ran at its own doses, on flat faces, and is fitted to no case, but wasn't built blind to any. Growth counted, self-limited or not, at any temperature that the paper tried, unless one foreign solid stayed favoured. The figures are rev-vdW-DF2's. Its new cases are too few for a pass. Of 6 processes that grew the metal, it grew it in 3, but all of those are just old cases with one more dose. In 6 that grew an oxide or a nitride, it grew no metal, but nothing else either. For 7 precursors, its temperatures of decomposition were a mean 219 K from the published ones (42% of the absolute temperature; +162 K with its sign), or 120 K (23%; +40 K) if their carbon can become graphite, against 85 K for guessing their median. Many of the published ones are only upper bounds, and one is disputed. On the old cases, which are no test of the changes, it grew the metal in 19 of the 24 that did (RPBE in 4, and rev-vdW-DF2 in 2 if every adsorbate crowds every other), and wrongly in 3 of the 11 that didn't. It was off by 78 K (16%; +58 K) in 18 lowest reported temperatures of growth, against 47 K for guessing, and by 267 K (50%; +255 K) in 8 of decomposition, or 126 K (24%; +37 K) with graphite, against 86 K. Temperatures outside 50 to 650 °C count as those ends, and without graphite 9 of the 15 precursors didn't decompose below 650 °C. Most of the processes that grew the metal burn the ligands of Ru, Rh or Ir, and none confirms the model's growth from a chloride, or of a silicide or an aluminide. The model also missed our pass mark on published processes for Co, Cu, Ni, Pt, W and four nitrides, with no silicide or aluminide among them. They were listed beforehand, but the model was then changed after runs on closely related cycles, and a few weren't calculated. In rev-vdW-DF2 it grew the metal in 13 of 15 that did (7 if every adsorbate crowds every other, and 4 in RPBE), though two of those were only a Cu precursor's own decomposition. The count stayed at 13 until more of nitrogen's steps were added, which made it 14, but that came after these results had been seen, so the gain is no test. It grew the metal in just 2 of 12 more that had been set aside as poorer tests. It grew a conducting nitride in 2 of 10 that did, and only from 450 °C. Of 28 that gave an oxide, another nitride or nothing, it wrongly grew the conductor in 11 (4 with that crowding), and nothing in 14. With O₂ or O₃ as the only co-reactant, all 12 processes of Co, Cu, Ni and W really gave oxides, but it gave the metal in 7. It was off by a mean 122 K (23% of the absolute temperature; +89 K with its sign) in 11 lowest reported temperatures of growth, most of all on the nitrides, against 79 K for guessing their median. In 11 temperatures of decomposition, many only bounds and none on Cu or Ni, it was off by 264 K (51%; +264 K), or 135 K (26%; +84 K) with graphite, against 66 K. Those figures count as 650 °C the 2 that didn't grow below that, and the 7 that didn't decompose (1 with graphite)."], "members": [{"member": "Rh(C2H4)2(acac)", "note": "None up to 923 K in RPBE. With shared crowding, 723 K. The cycles already deposit from 348 K in rev-vdW-DF2 (solid C), 398 K in r²SCAN+rVV10 (solid C) and 348 K in optB88-vdW (solid C), and only the favouring of that solid keeps this from counting. How much of it would form wasn't calculated. The model keeps such atoms on top, for another dose to remove, so a real film may be less pure, or that solid. Its outcome depends on steps whose tops weren't found. The precursor's carbon has no sink in the model's main runs, so any that stays shuts the face, and limits the growth by assumption. A lack of deposition by the precursor alone, or a window's upper end, is therefore no sign that it's stable. In the other limit, if its carbon can also become graphite with no barrier, which may be too easy, the precursor alone first goes on depositing at 150 °C in rev-vdW-DF2. Only bare C atoms and chains become graphite, so any other fragments can jam the face, and delay that by over 100 K. RhO2 leaves as fast as its vapour pressure in the model allows at 350 to 400 °C in RPBE. That rate is an upper bound, and the pressure can be several powers of ten off, so any etching, onset or end of growth there is unsure. Up to 400 °C the film is etched as RhO2 in only some functionals (375 to 400 °C in RPBE), so that may be their error. At 375 °C that gas's vapour pressure is about 1e-17 Pa in rev-vdW-DF2, 1e-23 Pa in r²SCAN+rVV10, 1e-18 Pa in optB88-vdW and 1e-5 Pa in RPBE.", "rev-vdW-DF2": 398.0, "r²SCAN+rVV10": 498.0, "optB88-vdW": 398.0}, {"member": "Rh(C2H4)2Cp", "note": "None up to 923 K in RPBE. With shared crowding, 673 K. The cycles already deposit from 373 K in rev-vdW-DF2 (solid C), 448 K in r²SCAN+rVV10 (solid C) and 373 K in optB88-vdW (solid C), and only the favouring of that solid keeps this from counting. How much of it would form wasn't calculated. The model keeps such atoms on top, for another dose to remove, so a real film may be less pure, or that solid. The precursor's carbon has no sink in the model's main runs, so any that stays shuts the face, and limits the growth by assumption. A lack of deposition by the precursor alone, or a window's upper end, is therefore no sign that it's stable. In the other limit, if its carbon can also become graphite with no barrier, which may be too easy, the precursor alone first goes on depositing at 350 °C in rev-vdW-DF2. Only bare C atoms and chains become graphite, so any other fragments can jam the face, and delay that by over 100 K. RhO2 leaves as fast as its vapour pressure in the model allows at 350 to 400 °C in RPBE. That rate is an upper bound, and the pressure can be several powers of ten off, so any etching, onset or end of growth there is unsure. Up to 400 °C the film is etched as RhO2 in only some functionals (375 to 400 °C in RPBE), so that may be their error. At 375 °C that gas's vapour pressure is about 1e-17 Pa in rev-vdW-DF2, 1e-23 Pa in r²SCAN+rVV10, 1e-18 Pa in optB88-vdW and 1e-5 Pa in RPBE.", "rev-vdW-DF2": 423.0, "r²SCAN+rVV10": 498.0, "optB88-vdW": 423.0}, {"member": "Rh(CH2CHCH2)(CO)2", "note": "None up to 923 K in RPBE. With shared crowding, none. The cycles already deposit from 448 K in r²SCAN+rVV10 (solid C) and 448 K in RPBE (solid C), and only the favouring of that solid keeps this from counting. How much of it would form wasn't calculated. At 200 °C rev-vdW-DF2 favours solid C after Rh(CH2CHCH2)(CO)2, by 1.22 eV an atom; and RhO2 after O2, by 0.37 eV an atom. The model keeps such atoms on top, for another dose to remove, so a real film may be less pure, or that solid. Its outcome depends on steps whose tops weren't found. The precursor's carbon has no sink in the model's main runs, so any that stays shuts the face, and limits the growth by assumption. A lack of deposition by the precursor alone, or a window's upper end, is therefore no sign that it's stable. In the other limit, if its carbon can also become graphite with no barrier, which may be too easy, the precursor alone first goes on depositing at 200 °C in rev-vdW-DF2. Only bare C atoms and chains become graphite, so any other fragments can jam the face, and delay that by over 100 K. RhO2 leaves as fast as its vapour pressure in the model allows at 350 to 400 °C in RPBE. That rate is an upper bound, and the pressure can be several powers of ten off, so any etching, onset or end of growth there is unsure.", "rev-vdW-DF2": 448.0, "r²SCAN+rVV10": 498.0, "optB88-vdW": 448.0}, {"member": "Rh(CH2CHCH2)3", "note": "With shared crowding, 723 K. The cycles already deposit from 448 K in r²SCAN+rVV10 (solid C) and 448 K in RPBE (solid C), and only the favouring of that solid keeps this from counting. How much of it would form wasn't calculated. The model keeps such atoms on top, for another dose to remove, so a real film may be less pure, or that solid. As the precursor lands, a ligand already lets go of much of its hold on the metal, so its binding includes that, and its first barriers aren't those of the whole molecule. Whether a search finds such a form is partly chance, and can make similar precursors' binding differ by over 2 eV. The precursor's carbon has no sink in the model's main runs, so any that stays shuts the face, and limits the growth by assumption. A lack of deposition by the precursor alone, or a window's upper end, is therefore no sign that it's stable. Only bare C atoms and chains become graphite, so any other fragments can jam the face, and delay that by over 100 K. RhO2 leaves as fast as its vapour pressure in the model allows at 350 to 400 °C in RPBE. That rate is an upper bound, and the pressure can be several powers of ten off, so any etching, onset or end of growth there is unsure. Up to 400 °C the film is etched as RhO2 in only some functionals (400 °C in RPBE), so that may be their error. At 400 °C that gas's vapour pressure is about 1e-16 Pa in rev-vdW-DF2, 1e-21 Pa in r²SCAN+rVV10, 1e-17 Pa in optB88-vdW and 1e-4 Pa in RPBE.", "rev-vdW-DF2": 448.0, "r²SCAN+rVV10": 498.0, "optB88-vdW": 473.0, "RPBE": 498.0}, {"member": "Rh(CH2CHCHCH2)Cp", "note": "With shared crowding, 698 K. The cycles already deposit from 398 K in rev-vdW-DF2 (solid C), 473 K in r²SCAN+rVV10 (solid C), 423 K in optB88-vdW (solid C) and 448 K in RPBE (solid C), and only the favouring of that solid keeps this from counting. How much of it would form wasn't calculated. The model keeps such atoms on top, for another dose to remove, so a real film may be less pure, or that solid. As the precursor lands, a ligand already lets go of much of its hold on the metal, so its binding includes that, and its first barriers aren't those of the whole molecule. Whether a search finds such a form is partly chance, and can make similar precursors' binding differ by over 2 eV. The precursor's carbon has no sink in the model's main runs, so any that stays shuts the face, and limits the growth by assumption. A lack of deposition by the precursor alone, or a window's upper end, is therefore no sign that it's stable. In the other limit, if its carbon can also become graphite with no barrier, which may be too easy, the precursor alone first goes on depositing at 450 °C in rev-vdW-DF2. Only bare C atoms and chains become graphite, so any other fragments can jam the face, and delay that by over 100 K. RhO2 leaves as fast as its vapour pressure in the model allows at 350 to 400 °C in RPBE. That rate is an upper bound, and the pressure can be several powers of ten off, so any etching, onset or end of growth there is unsure.", "rev-vdW-DF2": 448.0, "r²SCAN+rVV10": 498.0, "optB88-vdW": 473.0, "RPBE": 498.0}, {"member": "Rh(EtCp)(CO)2", "note": "None up to 923 K in RPBE. With shared crowding, 698 K. The cycles already deposit from 423 K in rev-vdW-DF2 (solid C), 473 K in r²SCAN+rVV10 (solid C), 423 K in optB88-vdW (solid C) and 423 K in RPBE (solid C), and only the favouring of that solid keeps this from counting. How much of it would form wasn't calculated. The model keeps such atoms on top, for another dose to remove, so a real film may be less pure, or that solid. The precursor's carbon has no sink in the model's main runs, so any that stays shuts the face, and limits the growth by assumption. A lack of deposition by the precursor alone, or a window's upper end, is therefore no sign that it's stable. In the other limit, if its carbon can also become graphite with no barrier, which may be too easy, the precursor alone first goes on depositing at 325 °C in rev-vdW-DF2. Only bare C atoms and chains become graphite, so any other fragments can jam the face, and delay that by over 100 K. RhO2 leaves as fast as its vapour pressure in the model allows at 350 to 400 °C in RPBE. That rate is an upper bound, and the pressure can be several powers of ten off, so any etching, onset or end of growth there is unsure.", "rev-vdW-DF2": 448.0, "r²SCAN+rVV10": 498.0, "optB88-vdW": 448.0}, {"member": "Rh(EtCp)(chd)", "note": "None up to 923 K in RPBE. With shared crowding, 723 K. The cycles already deposit from 423 K in rev-vdW-DF2 (solid C), 473 K in r²SCAN+rVV10 (solid C) and 448 K in optB88-vdW (solid RhO2), and only the favouring of that solid keeps this from counting. How much of it would form wasn't calculated. The model keeps such atoms on top, for another dose to remove, so a real film may be less pure, or that solid. The precursor's carbon has no sink in the model's main runs, so any that stays shuts the face, and limits the growth by assumption. A lack of deposition by the precursor alone, or a window's upper end, is therefore no sign that it's stable. In the other limit, if its carbon can also become graphite with no barrier, which may be too easy, the precursor alone first goes on depositing at 325 °C in rev-vdW-DF2. Only bare C atoms and chains become graphite, so any other fragments can jam the face, and delay that by over 100 K. RhO2 leaves as fast as its vapour pressure in the model allows at 350 to 400 °C in RPBE. That rate is an upper bound, and the pressure can be several powers of ten off, so any etching, onset or end of growth there is unsure. Up to 400 °C the film is etched as RhO2 in only some functionals (375 to 400 °C in RPBE), so that may be their error. At 375 °C that gas's vapour pressure is about 1e-17 Pa in rev-vdW-DF2, 1e-23 Pa in r²SCAN+rVV10, 1e-18 Pa in optB88-vdW and 1e-5 Pa in RPBE.", "rev-vdW-DF2": 448.0, "r²SCAN+rVV10": 498.0, "optB88-vdW": 473.0}, {"member": "Rh(EtCp)(cod)", "note": "None up to 923 K in RPBE. With shared crowding, 723 K. The cycles already deposit from 448 K in rev-vdW-DF2 (solid C) and 473 K in r²SCAN+rVV10 (solid C), and only the favouring of that solid keeps this from counting. How much of it would form wasn't calculated. The model keeps such atoms on top, for another dose to remove, so a real film may be less pure, or that solid. Its outcome depends on steps whose tops weren't found. The precursor's carbon has no sink in the model's main runs, so any that stays shuts the face, and limits the growth by assumption. A lack of deposition by the precursor alone, or a window's upper end, is therefore no sign that it's stable. In the other limit, if its carbon can also become graphite with no barrier, which may be too easy, the precursor alone first goes on depositing at 325 °C in rev-vdW-DF2. Only bare C atoms and chains become graphite, so any other fragments can jam the face, and delay that by over 100 K. RhO2 leaves as fast as its vapour pressure in the model allows at 350 to 400 °C in RPBE. That rate is an upper bound, and the pressure can be several powers of ten off, so any etching, onset or end of growth there is unsure. At 200 °C in r²SCAN+rVV10 the cycles don't settle, but swing, and their mean is given. Such swings need the model's uniform layer, and may not be real. Up to 400 °C the film is etched as RhO2 in only some functionals (375 to 400 °C in RPBE), so that may be their error. At 375 °C that gas's vapour pressure is about 1e-17 Pa in rev-vdW-DF2, 1e-23 Pa in r²SCAN+rVV10, 1e-18 Pa in optB88-vdW and 1e-5 Pa in RPBE.", "rev-vdW-DF2": 473.0, "r²SCAN+rVV10": 498.0, "optB88-vdW": 498.0}, {"member": "Rh(Me-amd)(CO)2", "note": "With shared crowding, none. The cycles already deposit from 548 K in optB88-vdW (solid C), and only the favouring of that solid keeps this from counting. How much of it would form wasn't calculated. The model keeps such atoms on top, for another dose to remove, so a real film may be less pure, or that solid. At 325 °C in RPBE the deposit rises in step with the precursor's dose, though the precursor alone deposits almost nothing. That run has only the shared steps, and may crowd the precursor's own O, N or Si differently, so either result may be false. The precursor's carbon has no sink in the model's main runs, so any that stays shuts the face, and limits the growth by assumption. A lack of deposition by the precursor alone, or a window's upper end, is therefore no sign that it's stable. Only bare C atoms and chains become graphite, so any other fragments can jam the face, and delay that by over 100 K. RhO2 leaves as fast as its vapour pressure in the model allows at 350 to 400 °C in RPBE. That rate is an upper bound, and the pressure can be several powers of ten off, so any etching, onset or end of growth there is unsure. Only thresholds tell the two apart, so it may still rise in step with the dose. Such swings need the model's uniform layer, and may not be real.", "rev-vdW-DF2": 548.0, "r²SCAN+rVV10": 573.0, "optB88-vdW": 573.0, "RPBE": 373.0}, {"member": "Rh(MeCp)(chd)", "note": "None up to 923 K in RPBE. With shared crowding, 673 K. The cycles already deposit from 448 K in r²SCAN+rVV10 (solid C) and 448 K in optB88-vdW (solid C), and only the favouring of that solid keeps this from counting. How much of it would form wasn't calculated. The model keeps such atoms on top, for another dose to remove, so a real film may be less pure, or that solid. Its outcome depends on steps whose tops weren't found. The precursor's carbon has no sink in the model's main runs, so any that stays shuts the face, and limits the growth by assumption. A lack of deposition by the precursor alone, or a window's upper end, is therefore no sign that it's stable. In the other limit, if its carbon can also become graphite with no barrier, which may be too easy, the precursor alone first goes on depositing at 375 °C in rev-vdW-DF2. Only bare C atoms and chains become graphite, so any other fragments can jam the face, and delay that by over 100 K. RhO2 leaves as fast as its vapour pressure in the model allows at 350 to 400 °C in RPBE. That rate is an upper bound, and the pressure can be several powers of ten off, so any etching, onset or end of growth there is unsure. Up to 400 °C the film is etched as RhO2 in only some functionals (375 to 400 °C in RPBE), so that may be their error. At 375 °C that gas's vapour pressure is about 1e-17 Pa in rev-vdW-DF2, 1e-23 Pa in r²SCAN+rVV10, 1e-18 Pa in optB88-vdW and 1e-5 Pa in RPBE.", "rev-vdW-DF2": 423.0, "r²SCAN+rVV10": 498.0, "optB88-vdW": 473.0}, {"member": "Rh(acac)(CO)2", "note": "With shared crowding, none. The cycles already deposit from 348 K in rev-vdW-DF2 (solid C), 398 K in r²SCAN+rVV10 (solid C), 373 K in optB88-vdW (solid C) and 448 K in RPBE (solid C), and only the favouring of that solid keeps this from counting. How much of it would form wasn't calculated. At 200 °C rev-vdW-DF2 favours solid C after Rh(acac)(CO)2, by 1.11 eV an atom; and RhO2 after O2, by 0.37 eV an atom. The model keeps such atoms on top, for another dose to remove, so a real film may be less pure, or that solid. Its outcome depends on steps whose tops weren't found. The precursor's carbon has no sink in the model's main runs, so any that stays shuts the face, and limits the growth by assumption. A lack of deposition by the precursor alone, or a window's upper end, is therefore no sign that it's stable. In the other limit, if its carbon can also become graphite with no barrier, which may be too easy, the precursor alone first goes on depositing at 150 °C in rev-vdW-DF2. Only bare C atoms and chains become graphite, so any other fragments can jam the face, and delay that by over 100 K. RhO2 leaves as fast as its vapour pressure in the model allows at 350 to 400 °C in RPBE. That rate is an upper bound, and the pressure can be several powers of ten off, so any etching, onset or end of growth there is unsure.", "rev-vdW-DF2": 398.0, "r²SCAN+rVV10": 498.0, "optB88-vdW": 398.0, "RPBE": 498.0}, {"member": "Rh(acac)(cod)", "note": "None up to 923 K in RPBE. With shared crowding, 723 K. The cycles already deposit from 473 K in r²SCAN+rVV10 (solid C), and only the favouring of that solid keeps this from counting. How much of it would form wasn't calculated. The model keeps such atoms on top, for another dose to remove, so a real film may be less pure, or that solid. The precursor's carbon has no sink in the model's main runs, so any that stays shuts the face, and limits the growth by assumption. A lack of deposition by the precursor alone, or a window's upper end, is therefore no sign that it's stable. In the other limit, if its carbon can also become graphite with no barrier, which may be too easy, the precursor alone first goes on depositing at 375 °C in rev-vdW-DF2. Only bare C atoms and chains become graphite, so any other fragments can jam the face, and delay that by over 100 K. RhO2 leaves as fast as its vapour pressure in the model allows at 350 to 400 °C in RPBE. That rate is an upper bound, and the pressure can be several powers of ten off, so any etching, onset or end of growth there is unsure. Up to 400 °C the film is etched as RhO2 in only some functionals (375 to 400 °C in RPBE), so that may be their error. At 375 °C that gas's vapour pressure is about 1e-17 Pa in rev-vdW-DF2, 1e-23 Pa in r²SCAN+rVV10, 1e-18 Pa in optB88-vdW and 1e-5 Pa in RPBE.", "rev-vdW-DF2": 448.0, "r²SCAN+rVV10": 498.0, "optB88-vdW": 473.0}, {"member": "Rh(acac)3", "note": "None up to 923 K in RPBE. With shared crowding, none. The cycles already deposit from 423 K in rev-vdW-DF2 (solid C), 473 K in r²SCAN+rVV10 (solid C) and 423 K in optB88-vdW (solid C), and only the favouring of that solid keeps this from counting. How much of it would form wasn't calculated. The model keeps such atoms on top, for another dose to remove, so a real film may be less pure, or that solid. The precursor's carbon has no sink in the model's main runs, so any that stays shuts the face, and limits the growth by assumption. A lack of deposition by the precursor alone, or a window's upper end, is therefore no sign that it's stable. Only bare C atoms and chains become graphite, so any other fragments can jam the face, and delay that by over 100 K. RhO2 leaves as fast as its vapour pressure in the model allows at 350 to 400 °C in RPBE. That rate is an upper bound, and the pressure can be several powers of ten off, so any etching, onset or end of growth there is unsure. Up to 400 °C the film is etched as RhO2 in only some functionals (375 to 400 °C in RPBE), so that may be their error. At 375 °C that gas's vapour pressure is about 1e-17 Pa in rev-vdW-DF2, 1e-23 Pa in r²SCAN+rVV10, 1e-18 Pa in optB88-vdW and 1e-5 Pa in RPBE.", "rev-vdW-DF2": 448.0, "r²SCAN+rVV10": 498.0, "optB88-vdW": 448.0}, {"member": "Rh(cod)Cp", "note": "None up to 923 K in RPBE. With shared crowding, 723 K. The cycles already deposit from 473 K in r²SCAN+rVV10 (solid C), and only the favouring of that solid keeps this from counting. How much of it would form wasn't calculated. The model keeps such atoms on top, for another dose to remove, so a real film may be less pure, or that solid. The precursor's carbon has no sink in the model's main runs, so any that stays shuts the face, and limits the growth by assumption. A lack of deposition by the precursor alone, or a window's upper end, is therefore no sign that it's stable. In the other limit, if its carbon can also become graphite with no barrier, which may be too easy, the precursor alone first goes on depositing at 375 °C in rev-vdW-DF2. Only bare C atoms and chains become graphite, so any other fragments can jam the face, and delay that by over 100 K. RhO2 leaves as fast as its vapour pressure in the model allows at 350 to 400 °C in RPBE. That rate is an upper bound, and the pressure can be several powers of ten off, so any etching, onset or end of growth there is unsure. Up to 400 °C the film is etched as RhO2 in only some functionals (375 to 400 °C in RPBE), so that may be their error. At 375 °C that gas's vapour pressure is about 1e-17 Pa in rev-vdW-DF2, 1e-23 Pa in r²SCAN+rVV10, 1e-18 Pa in optB88-vdW and 1e-5 Pa in RPBE.", "rev-vdW-DF2": 473.0, "r²SCAN+rVV10": 498.0, "optB88-vdW": 498.0}, {"member": "Rh(hfac)(CO)2", "note": "None up to 923 K in RPBE. With shared crowding, 723 K. At 375 °C rev-vdW-DF2 favours solid C after Rh(hfac)(CO)2, by 0.12 eV an atom; and RhO2 after O2, by 0.37 eV an atom. The model keeps such atoms on top, for another dose to remove, so a real film may be less pure, or that solid. The precursor's carbon has no sink in the model's main runs, so any that stays shuts the face, and limits the growth by assumption. A lack of deposition by the precursor alone, or a window's upper end, is therefore no sign that it's stable. In the other limit, if its carbon can also become graphite with no barrier, which may be too easy, the precursor alone still stops up to 650 °C in rev-vdW-DF2. Other residues, or fragments that don't reach bare C, can still shut the face, so that is no sign of stability either. RhO2 leaves as fast as its vapour pressure in the model allows at 350 to 400 °C in RPBE. That rate is an upper bound, and the pressure can be several powers of ten off, so any etching, onset or end of growth there is unsure. Up to 400 °C the film is etched as RhO2 in only some functionals (375 to 400 °C in RPBE), so that may be their error. At 375 °C that gas's vapour pressure is about 1e-17 Pa in rev-vdW-DF2, 1e-23 Pa in r²SCAN+rVV10, 1e-18 Pa in optB88-vdW and 1e-5 Pa in RPBE.", "rev-vdW-DF2": 623.0, "r²SCAN+rVV10": 598.0, "optB88-vdW": 623.0}, {"member": "RhCl3", "note": "The cycles already deposit from 648 K in rev-vdW-DF2 (solid RhO2), 698 K in r²SCAN+rVV10 (solid RhO2), 648 K in optB88-vdW (solid RhO2) and 598 K in RPBE (solid RhO2), and only the favouring of that solid keeps this from counting. How much of it would form wasn't calculated. RhO2 leaves as fast as its vapour pressure in the model allows at 350 to 400 °C in RPBE. That rate is an upper bound, and the pressure can be several powers of ten off, so any etching, onset or end of growth there is unsure. In rev-vdW-DF2, if it is as volatile as RhI3, RhCl3's dose is over 10,000 times its vapour pressure at 50 to 575 °C, so it would probably just condense there. The model doesn't let it, so any growth there may be false.", "rev-vdW-DF2": 798.0, "r²SCAN+rVV10": 898.0, "optB88-vdW": 798.0, "RPBE": 623.0}, {"member": "RhCp(CO)2", "note": "With shared crowding, 673 K. The cycles already deposit from 398 K in rev-vdW-DF2 (solid C), 423 K in r²SCAN+rVV10 (solid C) and 373 K in optB88-vdW (solid C), and only the favouring of that solid keeps this from counting. How much of it would form wasn't calculated. The model keeps such atoms on top, for another dose to remove, so a real film may be less pure, or that solid. The precursor's carbon has no sink in the model's main runs, so any that stays shuts the face, and limits the growth by assumption. A lack of deposition by the precursor alone, or a window's upper end, is therefore no sign that it's stable. In the other limit, if its carbon can also become graphite with no barrier, which may be too easy, the precursor alone first goes on depositing at 400 °C in rev-vdW-DF2. Only bare C atoms and chains become graphite, so any other fragments can jam the face, and delay that by over 100 K. RhO2 leaves as fast as its vapour pressure in the model allows at 350 to 400 °C in RPBE. That rate is an upper bound, and the pressure can be several powers of ten off, so any etching, onset or end of growth there is unsure.", "rev-vdW-DF2": 423.0, "r²SCAN+rVV10": 498.0, "optB88-vdW": 398.0, "RPBE": 498.0}, {"member": "RhH(CO)4", "note": "Perhaps lower in rev-vdW-DF2, r²SCAN+rVV10, optB88-vdW and RPBE. At 75 °C rev-vdW-DF2 favours solid RhO2 after O2, by 0.36 eV an atom. The model keeps such atoms on top, for another dose to remove, so a real film may be less pure, or that solid. The precursor's carbon has no sink in the model's main runs, so any that stays shuts the face, and limits the growth by assumption. A lack of deposition by the precursor alone, or a window's upper end, is therefore no sign that it's stable. In the other limit, if its carbon can also become graphite with no barrier, which may be too easy, the precursor alone first goes on depositing at 75 °C in rev-vdW-DF2. Only bare C atoms and chains become graphite, so any other fragments can jam the face, and delay that by over 100 K. RhO2 leaves as fast as its vapour pressure in the model allows at 350 to 400 °C in RPBE. That rate is an upper bound, and the pressure can be several powers of ten off, so any etching, onset or end of growth there is unsure.", "rev-vdW-DF2": 323.0, "r²SCAN+rVV10": 323.0, "optB88-vdW": 323.0, "RPBE": 323.0}, {"member": "RhH(PF3)4", "note": "None up to 923 K in RPBE. Perhaps lower in r²SCAN+rVV10 and optB88-vdW. With shared crowding, none. RhO2 leaves as fast as its vapour pressure in the model allows at 350 to 400 °C in RPBE. That rate is an upper bound, and the pressure can be several powers of ten off, so any etching, onset or end of growth there is unsure. Only thresholds tell the two apart, so it may still rise in step with the dose. Up to 400 °C the film is etched as RhO2 in only some functionals (375 to 400 °C in RPBE), so that may be their error. At 375 °C that gas's vapour pressure is about 1e-17 Pa in rev-vdW-DF2, 1e-23 Pa in r²SCAN+rVV10, 1e-18 Pa in optB88-vdW and 1e-5 Pa in RPBE.", "rev-vdW-DF2": 348.0, "r²SCAN+rVV10": 323.0, "optB88-vdW": 323.0}, {"member": "[RhCl(CO)2]2", "note": "The model keeps such atoms on top, for another dose to remove, so a real film may be less pure, or that solid. The precursor's carbon has no sink in the model's main runs, so any that stays shuts the face, and limits the growth by assumption. A lack of deposition by the precursor alone, or a window's upper end, is therefore no sign that it's stable. Only bare C atoms and chains become graphite, so any other fragments can jam the face, and delay that by over 100 K. RhCl3 (which is assumed to be as volatile as RhI3) or RhO2 leaves as fast as its vapour pressure in the model allows at 475 to 650 °C in rev-vdW-DF2; 550 to 650 °C in r²SCAN+rVV10; 525 to 650 °C in optB88-vdW; 350 to 400 °C in RPBE. That rate is an upper bound, and the pressure can be several powers of ten off, so any etching, onset or end of growth there is unsure.", "rev-vdW-DF2": 523.0, "r²SCAN+rVV10": 548.0, "optB88-vdW": 498.0, "RPBE": 623.0}, {"member": "[RhCl(PF3)2]2", "note": "None up to 923 K in RPBE. The cycles already deposit from 698 K in rev-vdW-DF2 (solid RhO2) and 698 K in optB88-vdW (solid RhO2), and only the favouring of that solid keeps this from counting. How much of it would form wasn't calculated. RhCl3 (which is assumed to be as volatile as RhI3) or RhO2 leaves as fast as its vapour pressure in the model allows at 550 to 625 °C in r²SCAN+rVV10; 525 °C in optB88-vdW; 350 to 400 °C in RPBE. That rate is an upper bound, and the pressure can be several powers of ten off, so any etching, onset or end of growth there is unsure. Up to 400 °C the film is etched as RhO2 in only some functionals (375 to 400 °C in RPBE), so that may be their error. At 375 °C that gas's vapour pressure is about 1e-17 Pa in rev-vdW-DF2, 1e-23 Pa in r²SCAN+rVV10, 1e-18 Pa in optB88-vdW and 1e-5 Pa in RPBE.", "rev-vdW-DF2": 748.0, "r²SCAN+rVV10": 773.0, "optB88-vdW": 798.0}], "agreement": {"all methods but RPBE": {"on_each_member's_sign": {"agree": 21, "disagree": 0}, "on_each_pair's_order": {"agree": 108, "disagree": 0, "too_close_to_tell": 102}}, "all methods": {"on_each_member's_sign": {"agree": 21, "disagree": 0}, "on_each_pair's_order": {"agree": 103, "disagree": 5, "too_close_to_tell": 102}}, "r²SCAN+rVV10 against rev-vdW-DF2": {"on_each_member's_sign": {"agree": 21, "disagree": 0}, "on_each_pair's_order": {"agree": 116, "disagree": 0, "too_close_to_tell": 94}, "mean_difference": 45.2, "mean_absolute_difference_as_percent_of_the_mean_size": 10.4, "mean_absolute_difference_in_changes_between_members_as_percent_of_their_mean_size": 34.7}, "optB88-vdW against rev-vdW-DF2": {"on_each_member's_sign": {"agree": 21, "disagree": 0}, "on_each_pair's_order": {"agree": 131, "disagree": 0, "too_close_to_tell": 79}, "mean_difference": 9.52, "mean_absolute_difference_as_percent_of_the_mean_size": 3.5, "mean_absolute_difference_in_changes_between_members_as_percent_of_their_mean_size": 20.4}, "RPBE against rev-vdW-DF2": {"on_each_member's_sign": {"agree": 8, "disagree": 0}, "on_each_pair's_order": {"agree": 16, "disagree": 4, "too_close_to_tell": 8}, "mean_difference": 3.12, "mean_absolute_difference_as_percent_of_the_mean_size": 18.5, "mean_absolute_difference_in_changes_between_members_as_percent_of_their_mean_size": 80.6}}}, {"quantity": "the lowest temperature at which the precursor by itself goes on depositing its metal, or a carbide, nitride, oxide or phosphide of it, in K", "methods_and_checks": ["Our own mean-field simulations of thermal ALD on one face of the film, every 25 °C from 50 to 650 °C, with rate constants from plane-wave DFT: rev-vdW-DF2's structures and vibrations, and each functional's single points. Doses are 10 Pa of the precursor for 2 s and 100 Pa of each co-reactant for 10 s. optB88-vdW is close kin to rev-vdW-DF2, and RPBE has no dispersion, which can give a molecule a false barrier to landing. The model has only the film's own surface and buries free carbon only where a quantity says so, so it can miss the decomposition that ends a real window. It assumes that by-products never return, so that an uphill cycle can run, that a dose of Si or B limits itself, and that just one layer of a compound film can react in a cycle, and mixes freely. It also assumes that H and a co-reactant's own species don't crowd the precursor's, though in DFT's layers they do. Many windows rest on that, so a note gives rev-vdW-DF2's value with shared crowding where it differs. Each cycle has its own list of steps, whose choice can change a carbon-bearing precursor's growth hundreds of times, and decide whether there is any. A full layer can jam, since a step's products need their whole size in it, which can give a false lack of growth. Growth can be very sensitive to those sizes: making one residue 7% smaller cut one cycle's a hundredfold, and giving fragments that differ only in H their own sizes, in place of one, moved some onsets by over 200 K, in several functionals alike. Growth counts as the film's where it's near its composition, the precursor doesn't go on depositing with its residues, and no one foreign solid stays favoured, with over one atom a nm² of its foreign elements on the face, through all the doses (in unlimited growth, the precursor's) of the last cycle, or of most of the last ones where they swing. One usually is after some dose, so a real film may be impure. Growth doesn't count as self-limited where a longer dose of the precursor, or of a co-reactant with Al or Zn, was found to raise the deposit steeply, to several layers. All four functionals put every checked deposition from a halide, a carbonyl or RuO4 too far uphill, by about half of its enthalpy's mean size, so a lack of growth, or etching, may be false even where they agree. This model missed our pass mark against published processes (70% of each outcome right, and temperatures within 50 K, better than guessing their median and 75% in order). So did an earlier version, whose cases guided its changes. It ran at its own doses, on flat faces, and is fitted to no case, but wasn't built blind to any. Growth counted, self-limited or not, at any temperature that the paper tried, unless one foreign solid stayed favoured. The figures are rev-vdW-DF2's. Its new cases are too few for a pass. Of 6 processes that grew the metal, it grew it in 3, but all of those are just old cases with one more dose. In 6 that grew an oxide or a nitride, it grew no metal, but nothing else either. For 7 precursors, its temperatures of decomposition were a mean 219 K from the published ones (42% of the absolute temperature; +162 K with its sign), or 120 K (23%; +40 K) if their carbon can become graphite, against 85 K for guessing their median. Many of the published ones are only upper bounds, and one is disputed. On the old cases, which are no test of the changes, it grew the metal in 19 of the 24 that did (RPBE in 4, and rev-vdW-DF2 in 2 if every adsorbate crowds every other), and wrongly in 3 of the 11 that didn't. It was off by 78 K (16%; +58 K) in 18 lowest reported temperatures of growth, against 47 K for guessing, and by 267 K (50%; +255 K) in 8 of decomposition, or 126 K (24%; +37 K) with graphite, against 86 K. Temperatures outside 50 to 650 °C count as those ends, and without graphite 9 of the 15 precursors didn't decompose below 650 °C. Most of the processes that grew the metal burn the ligands of Ru, Rh or Ir, and none confirms the model's growth from a chloride, or of a silicide or an aluminide. The model also missed our pass mark on published processes for Co, Cu, Ni, Pt, W and four nitrides, with no silicide or aluminide among them. They were listed beforehand, but the model was then changed after runs on closely related cycles, and a few weren't calculated. In rev-vdW-DF2 it grew the metal in 13 of 15 that did (7 if every adsorbate crowds every other, and 4 in RPBE), though two of those were only a Cu precursor's own decomposition. The count stayed at 13 until more of nitrogen's steps were added, which made it 14, but that came after these results had been seen, so the gain is no test. It grew the metal in just 2 of 12 more that had been set aside as poorer tests. It grew a conducting nitride in 2 of 10 that did, and only from 450 °C. Of 28 that gave an oxide, another nitride or nothing, it wrongly grew the conductor in 11 (4 with that crowding), and nothing in 14. With O₂ or O₃ as the only co-reactant, all 12 processes of Co, Cu, Ni and W really gave oxides, but it gave the metal in 7. It was off by a mean 122 K (23% of the absolute temperature; +89 K with its sign) in 11 lowest reported temperatures of growth, most of all on the nitrides, against 79 K for guessing their median. In 11 temperatures of decomposition, many only bounds and none on Cu or Ni, it was off by 264 K (51%; +264 K), or 135 K (26%; +84 K) with graphite, against 66 K. Those figures count as 650 °C the 2 that didn't grow below that, and the 7 that didn't decompose (1 with graphite)."], "members": [{"member": "Rh(C2H4)2(acac)", "note": "No temperature can be given in rev-vdW-DF2, r²SCAN+rVV10, optB88-vdW and RPBE. Its outcome depends on steps whose tops weren't found. The precursor's carbon has no sink in the model's main runs, so any that stays shuts the face, and limits the growth by assumption. A lack of deposition by the precursor alone, or a window's upper end, is therefore no sign that it's stable. In the other limit, if its carbon can also become graphite with no barrier, which may be too easy, the precursor alone first goes on depositing at 150 °C in rev-vdW-DF2. Only bare C atoms and chains become graphite, so any other fragments can jam the face, and delay that by over 100 K."}, {"member": "Rh(C2H4)2Cp", "note": "No temperature can be given in rev-vdW-DF2, r²SCAN+rVV10, optB88-vdW and RPBE. The precursor's carbon has no sink in the model's main runs, so any that stays shuts the face, and limits the growth by assumption. A lack of deposition by the precursor alone, or a window's upper end, is therefore no sign that it's stable. In the other limit, if its carbon can also become graphite with no barrier, which may be too easy, the precursor alone first goes on depositing at 350 °C in rev-vdW-DF2. Only bare C atoms and chains become graphite, so any other fragments can jam the face, and delay that by over 100 K."}, {"member": "Rh(CH2CHCH2)(CO)2", "note": "With shared crowding, 473 K. Its outcome depends on steps whose tops weren't found. The precursor's carbon has no sink in the model's main runs, so any that stays shuts the face, and limits the growth by assumption. A lack of deposition by the precursor alone, or a window's upper end, is therefore no sign that it's stable. In the other limit, if its carbon can also become graphite with no barrier, which may be too easy, the precursor alone first goes on depositing at 200 °C in rev-vdW-DF2. Only bare C atoms and chains become graphite, so any other fragments can jam the face, and delay that by over 100 K.", "rev-vdW-DF2": 498.0, "r²SCAN+rVV10": 498.0, "optB88-vdW": 473.0, "RPBE": 473.0}, {"member": "Rh(CH2CHCH2)3", "note": "No temperature can be given in RPBE. With shared crowding, 698 K. As the precursor lands, a ligand already lets go of much of its hold on the metal, so its binding includes that, and its first barriers aren't those of the whole molecule. Whether a search finds such a form is partly chance, and can make similar precursors' binding differ by over 2 eV. The precursor's carbon has no sink in the model's main runs, so any that stays shuts the face, and limits the growth by assumption. A lack of deposition by the precursor alone, or a window's upper end, is therefore no sign that it's stable. Only bare C atoms and chains become graphite, so any other fragments can jam the face, and delay that by over 100 K.", "rev-vdW-DF2": 673.0, "r²SCAN+rVV10": 698.0, "optB88-vdW": 573.0}, {"member": "Rh(CH2CHCHCH2)Cp", "note": "No temperature can be given in RPBE. As the precursor lands, a ligand already lets go of much of its hold on the metal, so its binding includes that, and its first barriers aren't those of the whole molecule. Whether a search finds such a form is partly chance, and can make similar precursors' binding differ by over 2 eV. The precursor's carbon has no sink in the model's main runs, so any that stays shuts the face, and limits the growth by assumption. A lack of deposition by the precursor alone, or a window's upper end, is therefore no sign that it's stable. In the other limit, if its carbon can also become graphite with no barrier, which may be too easy, the precursor alone first goes on depositing at 450 °C in rev-vdW-DF2. Only bare C atoms and chains become graphite, so any other fragments can jam the face, and delay that by over 100 K.", "rev-vdW-DF2": 823.0, "r²SCAN+rVV10": 848.0, "optB88-vdW": 798.0}, {"member": "Rh(EtCp)(CO)2", "note": "With shared crowding, 673 K. The precursor's carbon has no sink in the model's main runs, so any that stays shuts the face, and limits the growth by assumption. A lack of deposition by the precursor alone, or a window's upper end, is therefore no sign that it's stable. In the other limit, if its carbon can also become graphite with no barrier, which may be too easy, the precursor alone first goes on depositing at 325 °C in rev-vdW-DF2. Only bare C atoms and chains become graphite, so any other fragments can jam the face, and delay that by over 100 K.", "rev-vdW-DF2": 773.0, "r²SCAN+rVV10": 823.0, "optB88-vdW": 673.0, "RPBE": 348.0}, {"member": "Rh(EtCp)(chd)", "note": "No temperature can be given in rev-vdW-DF2, r²SCAN+rVV10, optB88-vdW and RPBE. The precursor's carbon has no sink in the model's main runs, so any that stays shuts the face, and limits the growth by assumption. A lack of deposition by the precursor alone, or a window's upper end, is therefore no sign that it's stable. In the other limit, if its carbon can also become graphite with no barrier, which may be too easy, the precursor alone first goes on depositing at 325 °C in rev-vdW-DF2. Only bare C atoms and chains become graphite, so any other fragments can jam the face, and delay that by over 100 K."}, {"member": "Rh(EtCp)(cod)", "note": "No temperature can be given in rev-vdW-DF2, r²SCAN+rVV10, optB88-vdW and RPBE. Its outcome depends on steps whose tops weren't found. The precursor's carbon has no sink in the model's main runs, so any that stays shuts the face, and limits the growth by assumption. A lack of deposition by the precursor alone, or a window's upper end, is therefore no sign that it's stable. In the other limit, if its carbon can also become graphite with no barrier, which may be too easy, the precursor alone first goes on depositing at 325 °C in rev-vdW-DF2. Only bare C atoms and chains become graphite, so any other fragments can jam the face, and delay that by over 100 K."}, {"member": "Rh(Me-amd)(CO)2", "note": "At 325 °C in RPBE the deposit rises in step with the precursor's dose, though the precursor alone deposits almost nothing. That run has only the shared steps, and may crowd the precursor's own O, N or Si differently, so either result may be false. The precursor's carbon has no sink in the model's main runs, so any that stays shuts the face, and limits the growth by assumption. A lack of deposition by the precursor alone, or a window's upper end, is therefore no sign that it's stable. Only bare C atoms and chains become graphite, so any other fragments can jam the face, and delay that by over 100 K.", "rev-vdW-DF2": 548.0, "r²SCAN+rVV10": 573.0, "optB88-vdW": 548.0, "RPBE": 373.0}, {"member": "Rh(MeCp)(chd)", "note": "No temperature can be given in rev-vdW-DF2, r²SCAN+rVV10 and RPBE. Its outcome depends on steps whose tops weren't found. The precursor's carbon has no sink in the model's main runs, so any that stays shuts the face, and limits the growth by assumption. A lack of deposition by the precursor alone, or a window's upper end, is therefore no sign that it's stable. In the other limit, if its carbon can also become graphite with no barrier, which may be too easy, the precursor alone first goes on depositing at 375 °C in rev-vdW-DF2. Only bare C atoms and chains become graphite, so any other fragments can jam the face, and delay that by over 100 K.", "optB88-vdW": 848.0}, {"member": "Rh(acac)(CO)2", "note": "No temperature can be given in RPBE. Its outcome depends on steps whose tops weren't found. The precursor's carbon has no sink in the model's main runs, so any that stays shuts the face, and limits the growth by assumption. A lack of deposition by the precursor alone, or a window's upper end, is therefore no sign that it's stable. In the other limit, if its carbon can also become graphite with no barrier, which may be too easy, the precursor alone first goes on depositing at 150 °C in rev-vdW-DF2. Only bare C atoms and chains become graphite, so any other fragments can jam the face, and delay that by over 100 K.", "rev-vdW-DF2": 523.0, "r²SCAN+rVV10": 548.0, "optB88-vdW": 473.0}, {"member": "Rh(acac)(cod)", "note": "No temperature can be given in rev-vdW-DF2, r²SCAN+rVV10, optB88-vdW and RPBE. The precursor's carbon has no sink in the model's main runs, so any that stays shuts the face, and limits the growth by assumption. A lack of deposition by the precursor alone, or a window's upper end, is therefore no sign that it's stable. In the other limit, if its carbon can also become graphite with no barrier, which may be too easy, the precursor alone first goes on depositing at 375 °C in rev-vdW-DF2. Only bare C atoms and chains become graphite, so any other fragments can jam the face, and delay that by over 100 K."}, {"member": "Rh(acac)3", "note": "No temperature can be given in rev-vdW-DF2, r²SCAN+rVV10, optB88-vdW and RPBE. The precursor's carbon has no sink in the model's main runs, so any that stays shuts the face, and limits the growth by assumption. A lack of deposition by the precursor alone, or a window's upper end, is therefore no sign that it's stable. Only bare C atoms and chains become graphite, so any other fragments can jam the face, and delay that by over 100 K."}, {"member": "Rh(cod)Cp", "note": "No temperature can be given in rev-vdW-DF2, r²SCAN+rVV10, optB88-vdW and RPBE. The precursor's carbon has no sink in the model's main runs, so any that stays shuts the face, and limits the growth by assumption. A lack of deposition by the precursor alone, or a window's upper end, is therefore no sign that it's stable. In the other limit, if its carbon can also become graphite with no barrier, which may be too easy, the precursor alone first goes on depositing at 375 °C in rev-vdW-DF2. Only bare C atoms and chains become graphite, so any other fragments can jam the face, and delay that by over 100 K."}, {"member": "Rh(hfac)(CO)2", "note": "No temperature can be given in rev-vdW-DF2, r²SCAN+rVV10, optB88-vdW and RPBE. The precursor's carbon has no sink in the model's main runs, so any that stays shuts the face, and limits the growth by assumption. A lack of deposition by the precursor alone, or a window's upper end, is therefore no sign that it's stable. In the other limit, if its carbon can also become graphite with no barrier, which may be too easy, the precursor alone still stops up to 650 °C in rev-vdW-DF2. Other residues, or fragments that don't reach bare C, can still shut the face, so that is no sign of stability either."}, {"member": "RhCl3", "note": "In rev-vdW-DF2, if it is as volatile as RhI3, RhCl3's dose is over 10,000 times its vapour pressure at 50 to 575 °C, so it would probably just condense there. The model doesn't let it, so any growth there may be false.", "rev-vdW-DF2": 523.0, "r²SCAN+rVV10": 573.0, "optB88-vdW": 523.0, "RPBE": 423.0}, {"member": "RhCp(CO)2", "note": "No temperature can be given in rev-vdW-DF2, r²SCAN+rVV10, optB88-vdW and RPBE. The precursor's carbon has no sink in the model's main runs, so any that stays shuts the face, and limits the growth by assumption. A lack of deposition by the precursor alone, or a window's upper end, is therefore no sign that it's stable. In the other limit, if its carbon can also become graphite with no barrier, which may be too easy, the precursor alone first goes on depositing at 400 °C in rev-vdW-DF2. Only bare C atoms and chains become graphite, so any other fragments can jam the face, and delay that by over 100 K."}, {"member": "RhH(CO)4", "note": "Perhaps lower in optB88-vdW and RPBE. The precursor's carbon has no sink in the model's main runs, so any that stays shuts the face, and limits the growth by assumption. A lack of deposition by the precursor alone, or a window's upper end, is therefore no sign that it's stable. In the other limit, if its carbon can also become graphite with no barrier, which may be too easy, the precursor alone first goes on depositing at 75 °C in rev-vdW-DF2. Only bare C atoms and chains become graphite, so any other fragments can jam the face, and delay that by over 100 K.", "rev-vdW-DF2": 348.0, "r²SCAN+rVV10": 373.0, "optB88-vdW": 323.0, "RPBE": 323.0}, {"member": "RhH(PF3)4", "note": "None up to 923 K in RPBE. Perhaps lower in rev-vdW-DF2, r²SCAN+rVV10 and optB88-vdW.", "rev-vdW-DF2": 323.0, "r²SCAN+rVV10": 323.0, "optB88-vdW": 323.0}, {"member": "[RhCl(CO)2]2", "note": "The precursor's carbon has no sink in the model's main runs, so any that stays shuts the face, and limits the growth by assumption. A lack of deposition by the precursor alone, or a window's upper end, is therefore no sign that it's stable. Only bare C atoms and chains become graphite, so any other fragments can jam the face, and delay that by over 100 K. RhCl3 (which is assumed to be as volatile as RhI3) leaves as fast as its vapour pressure in the model allows at 475 to 650 °C in rev-vdW-DF2; 550 to 650 °C in r²SCAN+rVV10; 525 to 650 °C in optB88-vdW. That rate is an upper bound, and the pressure can be several powers of ten off, so any etching, onset or end of growth there is unsure.", "rev-vdW-DF2": 523.0, "r²SCAN+rVV10": 573.0, "optB88-vdW": 523.0, "RPBE": 423.0}, {"member": "[RhCl(PF3)2]2", "note": "RhCl3 (which is assumed to be as volatile as RhI3) leaves as fast as its vapour pressure in the model allows at 550 to 625 °C in r²SCAN+rVV10; 525 °C in optB88-vdW. That rate is an upper bound, and the pressure can be several powers of ten off, so any etching, onset or end of growth there is unsure.", "rev-vdW-DF2": 648.0, "r²SCAN+rVV10": 698.0, "optB88-vdW": 623.0, "RPBE": 548.0}], "agreement": {"all methods but RPBE": {"on_each_member's_sign": {"agree": 11, "disagree": 0}, "on_each_pair's_order": {"agree": 42, "disagree": 0, "too_close_to_tell": 13}}, "all methods": {"on_each_member's_sign": {"agree": 11, "disagree": 0}, "on_each_pair's_order": {"agree": 35, "disagree": 7, "too_close_to_tell": 13}}, "rev-vdW-DF2 against optB88-vdW": {"on_each_member's_sign": {"agree": 11, "disagree": 0}, "on_each_pair's_order": {"agree": 43, "disagree": 0, "too_close_to_tell": 12}, "mean_difference": 31.8, "mean_absolute_difference_as_percent_of_the_mean_size": 6.0, "mean_absolute_difference_in_changes_between_members_as_percent_of_their_mean_size": 24.7}, "r²SCAN+rVV10 against optB88-vdW": {"on_each_member's_sign": {"agree": 11, "disagree": 0}, "on_each_pair's_order": {"agree": 44, "disagree": 0, "too_close_to_tell": 11}, "mean_difference": 61.4, "mean_absolute_difference_as_percent_of_the_mean_size": 11.5, "mean_absolute_difference_in_changes_between_members_as_percent_of_their_mean_size": 30.3}, "RPBE against optB88-vdW": {"on_each_member's_sign": {"agree": 7, "disagree": 0}, "on_each_pair's_order": {"agree": 9, "disagree": 7, "too_close_to_tell": 5}, "mean_difference": -111.0, "mean_absolute_difference_as_percent_of_the_mean_size": 21.0, "mean_absolute_difference_in_changes_between_members_as_percent_of_their_mean_size": 98.2}}}, {"quantity": "the lowest temperature at which one dose of the precursor by itself leaves a C atom a nm² in broken ligands, in K", "methods_and_checks": ["Our own mean-field simulations of thermal ALD on one face of the film, every 25 °C from 50 to 650 °C, with rate constants from plane-wave DFT: rev-vdW-DF2's structures and vibrations, and each functional's single points. Doses are 10 Pa of the precursor for 2 s and 100 Pa of each co-reactant for 10 s. optB88-vdW is close kin to rev-vdW-DF2, and RPBE has no dispersion, which can give a molecule a false barrier to landing. The model has only the film's own surface and buries free carbon only where a quantity says so, so it can miss the decomposition that ends a real window. It assumes that by-products never return, so that an uphill cycle can run, that a dose of Si or B limits itself, and that just one layer of a compound film can react in a cycle, and mixes freely. It also assumes that H and a co-reactant's own species don't crowd the precursor's, though in DFT's layers they do. Many windows rest on that, so a note gives rev-vdW-DF2's value with shared crowding where it differs. Each cycle has its own list of steps, whose choice can change a carbon-bearing precursor's growth hundreds of times, and decide whether there is any. A full layer can jam, since a step's products need their whole size in it, which can give a false lack of growth. Growth can be very sensitive to those sizes: making one residue 7% smaller cut one cycle's a hundredfold, and giving fragments that differ only in H their own sizes, in place of one, moved some onsets by over 200 K, in several functionals alike. Growth counts as the film's where it's near its composition, the precursor doesn't go on depositing with its residues, and no one foreign solid stays favoured, with over one atom a nm² of its foreign elements on the face, through all the doses (in unlimited growth, the precursor's) of the last cycle, or of most of the last ones where they swing. One usually is after some dose, so a real film may be impure. Growth doesn't count as self-limited where a longer dose of the precursor, or of a co-reactant with Al or Zn, was found to raise the deposit steeply, to several layers. All four functionals put every checked deposition from a halide, a carbonyl or RuO4 too far uphill, by about half of its enthalpy's mean size, so a lack of growth, or etching, may be false even where they agree. This model missed our pass mark against published processes (70% of each outcome right, and temperatures within 50 K, better than guessing their median and 75% in order). So did an earlier version, whose cases guided its changes. It ran at its own doses, on flat faces, and is fitted to no case, but wasn't built blind to any. Growth counted, self-limited or not, at any temperature that the paper tried, unless one foreign solid stayed favoured. The figures are rev-vdW-DF2's. Its new cases are too few for a pass. Of 6 processes that grew the metal, it grew it in 3, but all of those are just old cases with one more dose. In 6 that grew an oxide or a nitride, it grew no metal, but nothing else either. For 7 precursors, its temperatures of decomposition were a mean 219 K from the published ones (42% of the absolute temperature; +162 K with its sign), or 120 K (23%; +40 K) if their carbon can become graphite, against 85 K for guessing their median. Many of the published ones are only upper bounds, and one is disputed. On the old cases, which are no test of the changes, it grew the metal in 19 of the 24 that did (RPBE in 4, and rev-vdW-DF2 in 2 if every adsorbate crowds every other), and wrongly in 3 of the 11 that didn't. It was off by 78 K (16%; +58 K) in 18 lowest reported temperatures of growth, against 47 K for guessing, and by 267 K (50%; +255 K) in 8 of decomposition, or 126 K (24%; +37 K) with graphite, against 86 K. Temperatures outside 50 to 650 °C count as those ends, and without graphite 9 of the 15 precursors didn't decompose below 650 °C. Most of the processes that grew the metal burn the ligands of Ru, Rh or Ir, and none confirms the model's growth from a chloride, or of a silicide or an aluminide. The model also missed our pass mark on published processes for Co, Cu, Ni, Pt, W and four nitrides, with no silicide or aluminide among them. They were listed beforehand, but the model was then changed after runs on closely related cycles, and a few weren't calculated. In rev-vdW-DF2 it grew the metal in 13 of 15 that did (7 if every adsorbate crowds every other, and 4 in RPBE), though two of those were only a Cu precursor's own decomposition. The count stayed at 13 until more of nitrogen's steps were added, which made it 14, but that came after these results had been seen, so the gain is no test. It grew the metal in just 2 of 12 more that had been set aside as poorer tests. It grew a conducting nitride in 2 of 10 that did, and only from 450 °C. Of 28 that gave an oxide, another nitride or nothing, it wrongly grew the conductor in 11 (4 with that crowding), and nothing in 14. With O₂ or O₃ as the only co-reactant, all 12 processes of Co, Cu, Ni and W really gave oxides, but it gave the metal in 7. It was off by a mean 122 K (23% of the absolute temperature; +89 K with its sign) in 11 lowest reported temperatures of growth, most of all on the nitrides, against 79 K for guessing their median. In 11 temperatures of decomposition, many only bounds and none on Cu or Ni, it was off by 264 K (51%; +264 K), or 135 K (26%; +84 K) with graphite, against 66 K. Those figures count as 650 °C the 2 that didn't grow below that, and the 7 that didn't decompose (1 with graphite)."], "members": [{"member": "Rh(C2H4)2(acac)", "note": "None up to 923 K in RPBE. Perhaps lower in rev-vdW-DF2, r²SCAN+rVV10 and optB88-vdW. Its outcome depends on steps whose tops weren't found. The precursor's carbon has no sink in the model's main runs, so any that stays shuts the face, and limits the growth by assumption. A lack of deposition by the precursor alone, or a window's upper end, is therefore no sign that it's stable. In the other limit, if its carbon can also become graphite with no barrier, which may be too easy, the precursor alone first goes on depositing at 150 °C in rev-vdW-DF2. Only bare C atoms and chains become graphite, so any other fragments can jam the face, and delay that by over 100 K.", "rev-vdW-DF2": 323.0, "r²SCAN+rVV10": 323.0, "optB88-vdW": 323.0}, {"member": "Rh(C2H4)2Cp", "note": "None up to 923 K in RPBE. Perhaps lower in rev-vdW-DF2, r²SCAN+rVV10 and optB88-vdW. The precursor's carbon has no sink in the model's main runs, so any that stays shuts the face, and limits the growth by assumption. A lack of deposition by the precursor alone, or a window's upper end, is therefore no sign that it's stable. In the other limit, if its carbon can also become graphite with no barrier, which may be too easy, the precursor alone first goes on depositing at 350 °C in rev-vdW-DF2. Only bare C atoms and chains become graphite, so any other fragments can jam the face, and delay that by over 100 K.", "rev-vdW-DF2": 323.0, "r²SCAN+rVV10": 323.0, "optB88-vdW": 323.0}, {"member": "Rh(CH2CHCH2)(CO)2", "note": "Perhaps lower in rev-vdW-DF2, r²SCAN+rVV10, optB88-vdW and RPBE. Its outcome depends on steps whose tops weren't found. The precursor's carbon has no sink in the model's main runs, so any that stays shuts the face, and limits the growth by assumption. A lack of deposition by the precursor alone, or a window's upper end, is therefore no sign that it's stable. In the other limit, if its carbon can also become graphite with no barrier, which may be too easy, the precursor alone first goes on depositing at 200 °C in rev-vdW-DF2. Only bare C atoms and chains become graphite, so any other fragments can jam the face, and delay that by over 100 K.", "rev-vdW-DF2": 323.0, "r²SCAN+rVV10": 323.0, "optB88-vdW": 323.0, "RPBE": 323.0}, {"member": "Rh(CH2CHCH2)3", "note": "Perhaps lower in rev-vdW-DF2, r²SCAN+rVV10, optB88-vdW and RPBE. As the precursor lands, a ligand already lets go of much of its hold on the metal, so its binding includes that, and its first barriers aren't those of the whole molecule. Whether a search finds such a form is partly chance, and can make similar precursors' binding differ by over 2 eV. The precursor's carbon has no sink in the model's main runs, so any that stays shuts the face, and limits the growth by assumption. A lack of deposition by the precursor alone, or a window's upper end, is therefore no sign that it's stable. Only bare C atoms and chains become graphite, so any other fragments can jam the face, and delay that by over 100 K.", "rev-vdW-DF2": 323.0, "r²SCAN+rVV10": 323.0, "optB88-vdW": 323.0, "RPBE": 323.0}, {"member": "Rh(CH2CHCHCH2)Cp", "note": "Perhaps lower in rev-vdW-DF2, r²SCAN+rVV10, optB88-vdW and RPBE. As the precursor lands, a ligand already lets go of much of its hold on the metal, so its binding includes that, and its first barriers aren't those of the whole molecule. Whether a search finds such a form is partly chance, and can make similar precursors' binding differ by over 2 eV. The precursor's carbon has no sink in the model's main runs, so any that stays shuts the face, and limits the growth by assumption. A lack of deposition by the precursor alone, or a window's upper end, is therefore no sign that it's stable. In the other limit, if its carbon can also become graphite with no barrier, which may be too easy, the precursor alone first goes on depositing at 450 °C in rev-vdW-DF2. Only bare C atoms and chains become graphite, so any other fragments can jam the face, and delay that by over 100 K.", "rev-vdW-DF2": 323.0, "r²SCAN+rVV10": 323.0, "optB88-vdW": 323.0, "RPBE": 323.0}, {"member": "Rh(EtCp)(CO)2", "note": "Perhaps lower in rev-vdW-DF2, r²SCAN+rVV10, optB88-vdW and RPBE. The precursor's carbon has no sink in the model's main runs, so any that stays shuts the face, and limits the growth by assumption. A lack of deposition by the precursor alone, or a window's upper end, is therefore no sign that it's stable. In the other limit, if its carbon can also become graphite with no barrier, which may be too easy, the precursor alone first goes on depositing at 325 °C in rev-vdW-DF2. Only bare C atoms and chains become graphite, so any other fragments can jam the face, and delay that by over 100 K.", "rev-vdW-DF2": 323.0, "r²SCAN+rVV10": 323.0, "optB88-vdW": 323.0, "RPBE": 323.0}, {"member": "Rh(EtCp)(chd)", "note": "None up to 923 K in RPBE. Perhaps lower in rev-vdW-DF2, r²SCAN+rVV10 and optB88-vdW. The precursor's carbon has no sink in the model's main runs, so any that stays shuts the face, and limits the growth by assumption. A lack of deposition by the precursor alone, or a window's upper end, is therefore no sign that it's stable. In the other limit, if its carbon can also become graphite with no barrier, which may be too easy, the precursor alone first goes on depositing at 325 °C in rev-vdW-DF2. Only bare C atoms and chains become graphite, so any other fragments can jam the face, and delay that by over 100 K.", "rev-vdW-DF2": 323.0, "r²SCAN+rVV10": 323.0, "optB88-vdW": 323.0}, {"member": "Rh(EtCp)(cod)", "note": "None up to 923 K in RPBE. Perhaps lower in rev-vdW-DF2, r²SCAN+rVV10 and optB88-vdW. Its outcome depends on steps whose tops weren't found. The precursor's carbon has no sink in the model's main runs, so any that stays shuts the face, and limits the growth by assumption. A lack of deposition by the precursor alone, or a window's upper end, is therefore no sign that it's stable. In the other limit, if its carbon can also become graphite with no barrier, which may be too easy, the precursor alone first goes on depositing at 325 °C in rev-vdW-DF2. Only bare C atoms and chains become graphite, so any other fragments can jam the face, and delay that by over 100 K.", "rev-vdW-DF2": 323.0, "r²SCAN+rVV10": 323.0, "optB88-vdW": 323.0}, {"member": "Rh(Me-amd)(CO)2", "note": "Perhaps lower in rev-vdW-DF2, r²SCAN+rVV10, optB88-vdW and RPBE. At 325 °C in RPBE the deposit rises in step with the precursor's dose, though the precursor alone deposits almost nothing. That run has only the shared steps, and may crowd the precursor's own O, N or Si differently, so either result may be false. The precursor's carbon has no sink in the model's main runs, so any that stays shuts the face, and limits the growth by assumption. A lack of deposition by the precursor alone, or a window's upper end, is therefore no sign that it's stable. Only bare C atoms and chains become graphite, so any other fragments can jam the face, and delay that by over 100 K.", "rev-vdW-DF2": 323.0, "r²SCAN+rVV10": 323.0, "optB88-vdW": 323.0, "RPBE": 323.0}, {"member": "Rh(MeCp)(chd)", "note": "None up to 923 K in RPBE. Perhaps lower in rev-vdW-DF2, r²SCAN+rVV10 and optB88-vdW. Its outcome depends on steps whose tops weren't found. The precursor's carbon has no sink in the model's main runs, so any that stays shuts the face, and limits the growth by assumption. A lack of deposition by the precursor alone, or a window's upper end, is therefore no sign that it's stable. In the other limit, if its carbon can also become graphite with no barrier, which may be too easy, the precursor alone first goes on depositing at 375 °C in rev-vdW-DF2. Only bare C atoms and chains become graphite, so any other fragments can jam the face, and delay that by over 100 K.", "rev-vdW-DF2": 323.0, "r²SCAN+rVV10": 323.0, "optB88-vdW": 323.0}, {"member": "Rh(acac)(CO)2", "note": "Perhaps lower in rev-vdW-DF2, r²SCAN+rVV10, optB88-vdW and RPBE. Its outcome depends on steps whose tops weren't found. The precursor's carbon has no sink in the model's main runs, so any that stays shuts the face, and limits the growth by assumption. A lack of deposition by the precursor alone, or a window's upper end, is therefore no sign that it's stable. In the other limit, if its carbon can also become graphite with no barrier, which may be too easy, the precursor alone first goes on depositing at 150 °C in rev-vdW-DF2. Only bare C atoms and chains become graphite, so any other fragments can jam the face, and delay that by over 100 K.", "rev-vdW-DF2": 323.0, "r²SCAN+rVV10": 323.0, "optB88-vdW": 323.0, "RPBE": 323.0}, {"member": "Rh(acac)(cod)", "note": "None up to 923 K in RPBE. Perhaps lower in rev-vdW-DF2, r²SCAN+rVV10 and optB88-vdW. The precursor's carbon has no sink in the model's main runs, so any that stays shuts the face, and limits the growth by assumption. A lack of deposition by the precursor alone, or a window's upper end, is therefore no sign that it's stable. In the other limit, if its carbon can also become graphite with no barrier, which may be too easy, the precursor alone first goes on depositing at 375 °C in rev-vdW-DF2. Only bare C atoms and chains become graphite, so any other fragments can jam the face, and delay that by over 100 K.", "rev-vdW-DF2": 323.0, "r²SCAN+rVV10": 323.0, "optB88-vdW": 323.0}, {"member": "Rh(acac)3", "note": "None up to 923 K in RPBE. Perhaps lower in rev-vdW-DF2, r²SCAN+rVV10 and optB88-vdW. The precursor's carbon has no sink in the model's main runs, so any that stays shuts the face, and limits the growth by assumption. A lack of deposition by the precursor alone, or a window's upper end, is therefore no sign that it's stable. Only bare C atoms and chains become graphite, so any other fragments can jam the face, and delay that by over 100 K.", "rev-vdW-DF2": 323.0, "r²SCAN+rVV10": 323.0, "optB88-vdW": 323.0}, {"member": "Rh(cod)Cp", "note": "None up to 923 K in RPBE. Perhaps lower in rev-vdW-DF2, r²SCAN+rVV10 and optB88-vdW. The precursor's carbon has no sink in the model's main runs, so any that stays shuts the face, and limits the growth by assumption. A lack of deposition by the precursor alone, or a window's upper end, is therefore no sign that it's stable. In the other limit, if its carbon can also become graphite with no barrier, which may be too easy, the precursor alone first goes on depositing at 375 °C in rev-vdW-DF2. Only bare C atoms and chains become graphite, so any other fragments can jam the face, and delay that by over 100 K.", "rev-vdW-DF2": 323.0, "r²SCAN+rVV10": 323.0, "optB88-vdW": 323.0}, {"member": "Rh(hfac)(CO)2", "note": "Perhaps lower in rev-vdW-DF2 and optB88-vdW. The precursor's carbon has no sink in the model's main runs, so any that stays shuts the face, and limits the growth by assumption. A lack of deposition by the precursor alone, or a window's upper end, is therefore no sign that it's stable. In the other limit, if its carbon can also become graphite with no barrier, which may be too easy, the precursor alone still stops up to 650 °C in rev-vdW-DF2. Other residues, or fragments that don't reach bare C, can still shut the face, so that is no sign of stability either.", "rev-vdW-DF2": 323.0, "r²SCAN+rVV10": 348.0, "optB88-vdW": 323.0, "RPBE": 498.0}, {"member": "RhCp(CO)2", "note": "With shared crowding, 373 K. The precursor's carbon has no sink in the model's main runs, so any that stays shuts the face, and limits the growth by assumption. A lack of deposition by the precursor alone, or a window's upper end, is therefore no sign that it's stable. In the other limit, if its carbon can also become graphite with no barrier, which may be too easy, the precursor alone first goes on depositing at 400 °C in rev-vdW-DF2. Only bare C atoms and chains become graphite, so any other fragments can jam the face, and delay that by over 100 K.", "rev-vdW-DF2": 348.0, "r²SCAN+rVV10": 348.0, "optB88-vdW": 373.0, "RPBE": 373.0}, {"member": "RhH(CO)4", "note": "None up to 923 K in rev-vdW-DF2, r²SCAN+rVV10, optB88-vdW and RPBE. The precursor's carbon has no sink in the model's main runs, so any that stays shuts the face, and limits the growth by assumption. A lack of deposition by the precursor alone, or a window's upper end, is therefore no sign that it's stable. In the other limit, if its carbon can also become graphite with no barrier, which may be too easy, the precursor alone first goes on depositing at 75 °C in rev-vdW-DF2. Only bare C atoms and chains become graphite, so any other fragments can jam the face, and delay that by over 100 K."}, {"member": "[RhCl(CO)2]2", "note": "None up to 923 K in rev-vdW-DF2, r²SCAN+rVV10, optB88-vdW and RPBE. The precursor's carbon has no sink in the model's main runs, so any that stays shuts the face, and limits the growth by assumption. A lack of deposition by the precursor alone, or a window's upper end, is therefore no sign that it's stable. Only bare C atoms and chains become graphite, so any other fragments can jam the face, and delay that by over 100 K. RhCl3 (which is assumed to be as volatile as RhI3) leaves as fast as its vapour pressure in the model allows at 475 to 650 °C in rev-vdW-DF2; 550 to 650 °C in r²SCAN+rVV10; 525 to 650 °C in optB88-vdW. That rate is an upper bound, and the pressure can be several powers of ten off, so any etching, onset or end of growth there is unsure."}], "agreement": {"all methods but RPBE": {"on_each_member's_sign": {"agree": 16, "disagree": 0}, "on_each_pair's_order": {"agree": 0, "disagree": 0, "too_close_to_tell": 120}}, "all methods": {"on_each_member's_sign": {"agree": 16, "disagree": 0}, "on_each_pair's_order": {"agree": 0, "disagree": 1, "too_close_to_tell": 119}}, "r²SCAN+rVV10 against rev-vdW-DF2": {"on_each_member's_sign": {"agree": 16, "disagree": 0}, "on_each_pair's_order": {"agree": 0, "disagree": 0, "too_close_to_tell": 120}, "mean_difference": 1.56, "mean_absolute_difference_as_percent_of_the_mean_size": 0.5, "mean_absolute_difference_in_changes_between_members_as_percent_of_their_mean_size": null}, "optB88-vdW against rev-vdW-DF2": {"on_each_member's_sign": {"agree": 16, "disagree": 0}, "on_each_pair's_order": {"agree": 0, "disagree": 0, "too_close_to_tell": 120}, "mean_difference": 1.56, "mean_absolute_difference_as_percent_of_the_mean_size": 0.5, "mean_absolute_difference_in_changes_between_members_as_percent_of_their_mean_size": null}, "RPBE against rev-vdW-DF2": {"on_each_member's_sign": {"agree": 8, "disagree": 0}, "on_each_pair's_order": {"agree": 0, "disagree": 0, "too_close_to_tell": 28}, "mean_absolute_difference_as_percent_of_the_mean_size": 7.7, "mean_absolute_difference_in_changes_between_members_as_percent_of_their_mean_size": null}}}, {"quantity": "the lowest temperature at which the precursor by itself goes on depositing if its carbon can also become graphite with no barrier, in K", "methods_and_checks": ["Our own mean-field simulations of thermal ALD on one face of the film, every 25 °C from 50 to 650 °C, with rate constants from plane-wave DFT: rev-vdW-DF2's structures and vibrations, and each functional's single points. Doses are 10 Pa of the precursor for 2 s and 100 Pa of each co-reactant for 10 s. optB88-vdW is close kin to rev-vdW-DF2, and RPBE has no dispersion, which can give a molecule a false barrier to landing. The model has only the film's own surface and buries free carbon only where a quantity says so, so it can miss the decomposition that ends a real window. It assumes that by-products never return, so that an uphill cycle can run, that a dose of Si or B limits itself, and that just one layer of a compound film can react in a cycle, and mixes freely. It also assumes that H and a co-reactant's own species don't crowd the precursor's, though in DFT's layers they do. Many windows rest on that, so a note gives rev-vdW-DF2's value with shared crowding where it differs. Each cycle has its own list of steps, whose choice can change a carbon-bearing precursor's growth hundreds of times, and decide whether there is any. A full layer can jam, since a step's products need their whole size in it, which can give a false lack of growth. Growth can be very sensitive to those sizes: making one residue 7% smaller cut one cycle's a hundredfold, and giving fragments that differ only in H their own sizes, in place of one, moved some onsets by over 200 K, in several functionals alike. Growth counts as the film's where it's near its composition, the precursor doesn't go on depositing with its residues, and no one foreign solid stays favoured, with over one atom a nm² of its foreign elements on the face, through all the doses (in unlimited growth, the precursor's) of the last cycle, or of most of the last ones where they swing. One usually is after some dose, so a real film may be impure. Growth doesn't count as self-limited where a longer dose of the precursor, or of a co-reactant with Al or Zn, was found to raise the deposit steeply, to several layers. All four functionals put every checked deposition from a halide, a carbonyl or RuO4 too far uphill, by about half of its enthalpy's mean size, so a lack of growth, or etching, may be false even where they agree. This model missed our pass mark against published processes (70% of each outcome right, and temperatures within 50 K, better than guessing their median and 75% in order). So did an earlier version, whose cases guided its changes. It ran at its own doses, on flat faces, and is fitted to no case, but wasn't built blind to any. Growth counted, self-limited or not, at any temperature that the paper tried, unless one foreign solid stayed favoured. The figures are rev-vdW-DF2's. Its new cases are too few for a pass. Of 6 processes that grew the metal, it grew it in 3, but all of those are just old cases with one more dose. In 6 that grew an oxide or a nitride, it grew no metal, but nothing else either. For 7 precursors, its temperatures of decomposition were a mean 219 K from the published ones (42% of the absolute temperature; +162 K with its sign), or 120 K (23%; +40 K) if their carbon can become graphite, against 85 K for guessing their median. Many of the published ones are only upper bounds, and one is disputed. On the old cases, which are no test of the changes, it grew the metal in 19 of the 24 that did (RPBE in 4, and rev-vdW-DF2 in 2 if every adsorbate crowds every other), and wrongly in 3 of the 11 that didn't. It was off by 78 K (16%; +58 K) in 18 lowest reported temperatures of growth, against 47 K for guessing, and by 267 K (50%; +255 K) in 8 of decomposition, or 126 K (24%; +37 K) with graphite, against 86 K. Temperatures outside 50 to 650 °C count as those ends, and without graphite 9 of the 15 precursors didn't decompose below 650 °C. Most of the processes that grew the metal burn the ligands of Ru, Rh or Ir, and none confirms the model's growth from a chloride, or of a silicide or an aluminide. The model also missed our pass mark on published processes for Co, Cu, Ni, Pt, W and four nitrides, with no silicide or aluminide among them. They were listed beforehand, but the model was then changed after runs on closely related cycles, and a few weren't calculated. In rev-vdW-DF2 it grew the metal in 13 of 15 that did (7 if every adsorbate crowds every other, and 4 in RPBE), though two of those were only a Cu precursor's own decomposition. The count stayed at 13 until more of nitrogen's steps were added, which made it 14, but that came after these results had been seen, so the gain is no test. It grew the metal in just 2 of 12 more that had been set aside as poorer tests. It grew a conducting nitride in 2 of 10 that did, and only from 450 °C. Of 28 that gave an oxide, another nitride or nothing, it wrongly grew the conductor in 11 (4 with that crowding), and nothing in 14. With O₂ or O₃ as the only co-reactant, all 12 processes of Co, Cu, Ni and W really gave oxides, but it gave the metal in 7. It was off by a mean 122 K (23% of the absolute temperature; +89 K with its sign) in 11 lowest reported temperatures of growth, most of all on the nitrides, against 79 K for guessing their median. In 11 temperatures of decomposition, many only bounds and none on Cu or Ni, it was off by 264 K (51%; +264 K), or 135 K (26%; +84 K) with graphite, against 66 K. Those figures count as 650 °C the 2 that didn't grow below that, and the 7 that didn't decompose (1 with graphite)."], "members": [{"member": "Rh(C2H4)2(acac)", "note": "No temperature can be given in RPBE. Its outcome depends on steps whose tops weren't found. The precursor's carbon has no sink in the model's main runs, so any that stays shuts the face, and limits the growth by assumption. A lack of deposition by the precursor alone, or a window's upper end, is therefore no sign that it's stable. In the other limit, if its carbon can also become graphite with no barrier, which may be too easy, the precursor alone first goes on depositing at 150 °C in rev-vdW-DF2. Only bare C atoms and chains become graphite, so any other fragments can jam the face, and delay that by over 100 K.", "rev-vdW-DF2": 423.0, "r²SCAN+rVV10": 448.0, "optB88-vdW": 423.0}, {"member": "Rh(C2H4)2Cp", "note": "No temperature can be given in RPBE. The precursor's carbon has no sink in the model's main runs, so any that stays shuts the face, and limits the growth by assumption. A lack of deposition by the precursor alone, or a window's upper end, is therefore no sign that it's stable. In the other limit, if its carbon can also become graphite with no barrier, which may be too easy, the precursor alone first goes on depositing at 350 °C in rev-vdW-DF2. Only bare C atoms and chains become graphite, so any other fragments can jam the face, and delay that by over 100 K.", "rev-vdW-DF2": 623.0, "r²SCAN+rVV10": 648.0, "optB88-vdW": 648.0}, {"member": "Rh(CH2CHCH2)(CO)2", "note": "Its outcome depends on steps whose tops weren't found. The precursor's carbon has no sink in the model's main runs, so any that stays shuts the face, and limits the growth by assumption. A lack of deposition by the precursor alone, or a window's upper end, is therefore no sign that it's stable. In the other limit, if its carbon can also become graphite with no barrier, which may be too easy, the precursor alone first goes on depositing at 200 °C in rev-vdW-DF2. Only bare C atoms and chains become graphite, so any other fragments can jam the face, and delay that by over 100 K.", "rev-vdW-DF2": 473.0, "r²SCAN+rVV10": 498.0, "optB88-vdW": 448.0, "RPBE": 448.0}, {"member": "Rh(CH2CHCH2)3", "note": "As the precursor lands, a ligand already lets go of much of its hold on the metal, so its binding includes that, and its first barriers aren't those of the whole molecule. Whether a search finds such a form is partly chance, and can make similar precursors' binding differ by over 2 eV. The precursor's carbon has no sink in the model's main runs, so any that stays shuts the face, and limits the growth by assumption. A lack of deposition by the precursor alone, or a window's upper end, is therefore no sign that it's stable. Only bare C atoms and chains become graphite, so any other fragments can jam the face, and delay that by over 100 K.", "rev-vdW-DF2": 448.0, "r²SCAN+rVV10": 473.0, "optB88-vdW": 448.0, "RPBE": 423.0}, {"member": "Rh(CH2CHCHCH2)Cp", "note": "As the precursor lands, a ligand already lets go of much of its hold on the metal, so its binding includes that, and its first barriers aren't those of the whole molecule. Whether a search finds such a form is partly chance, and can make similar precursors' binding differ by over 2 eV. The precursor's carbon has no sink in the model's main runs, so any that stays shuts the face, and limits the growth by assumption. A lack of deposition by the precursor alone, or a window's upper end, is therefore no sign that it's stable. In the other limit, if its carbon can also become graphite with no barrier, which may be too easy, the precursor alone first goes on depositing at 450 °C in rev-vdW-DF2. Only bare C atoms and chains become graphite, so any other fragments can jam the face, and delay that by over 100 K.", "rev-vdW-DF2": 723.0, "r²SCAN+rVV10": 773.0, "optB88-vdW": 723.0, "RPBE": 648.0}, {"member": "Rh(EtCp)(CO)2", "note": "With shared crowding, 498 K. The precursor's carbon has no sink in the model's main runs, so any that stays shuts the face, and limits the growth by assumption. A lack of deposition by the precursor alone, or a window's upper end, is therefore no sign that it's stable. In the other limit, if its carbon can also become graphite with no barrier, which may be too easy, the precursor alone first goes on depositing at 325 °C in rev-vdW-DF2. Only bare C atoms and chains become graphite, so any other fragments can jam the face, and delay that by over 100 K.", "rev-vdW-DF2": 598.0, "r²SCAN+rVV10": 648.0, "optB88-vdW": 498.0, "RPBE": 348.0}, {"member": "Rh(EtCp)(chd)", "note": "No temperature can be given in RPBE. The precursor's carbon has no sink in the model's main runs, so any that stays shuts the face, and limits the growth by assumption. A lack of deposition by the precursor alone, or a window's upper end, is therefore no sign that it's stable. In the other limit, if its carbon can also become graphite with no barrier, which may be too easy, the precursor alone first goes on depositing at 325 °C in rev-vdW-DF2. Only bare C atoms and chains become graphite, so any other fragments can jam the face, and delay that by over 100 K.", "rev-vdW-DF2": 598.0, "r²SCAN+rVV10": 623.0, "optB88-vdW": 598.0}, {"member": "Rh(EtCp)(cod)", "note": "No temperature can be given in RPBE. Its outcome depends on steps whose tops weren't found. The precursor's carbon has no sink in the model's main runs, so any that stays shuts the face, and limits the growth by assumption. A lack of deposition by the precursor alone, or a window's upper end, is therefore no sign that it's stable. In the other limit, if its carbon can also become graphite with no barrier, which may be too easy, the precursor alone first goes on depositing at 325 °C in rev-vdW-DF2. Only bare C atoms and chains become graphite, so any other fragments can jam the face, and delay that by over 100 K.", "rev-vdW-DF2": 598.0, "r²SCAN+rVV10": 623.0, "optB88-vdW": 623.0}, {"member": "Rh(Me-amd)(CO)2", "note": "At 325 °C in RPBE the deposit rises in step with the precursor's dose, though the precursor alone deposits almost nothing. That run has only the shared steps, and may crowd the precursor's own O, N or Si differently, so either result may be false. The precursor's carbon has no sink in the model's main runs, so any that stays shuts the face, and limits the growth by assumption. A lack of deposition by the precursor alone, or a window's upper end, is therefore no sign that it's stable. Only bare C atoms and chains become graphite, so any other fragments can jam the face, and delay that by over 100 K.", "rev-vdW-DF2": 548.0, "r²SCAN+rVV10": 573.0, "optB88-vdW": 548.0, "RPBE": 373.0}, {"member": "Rh(MeCp)(chd)", "note": "No temperature can be given in RPBE. Its outcome depends on steps whose tops weren't found. The precursor's carbon has no sink in the model's main runs, so any that stays shuts the face, and limits the growth by assumption. A lack of deposition by the precursor alone, or a window's upper end, is therefore no sign that it's stable. In the other limit, if its carbon can also become graphite with no barrier, which may be too easy, the precursor alone first goes on depositing at 375 °C in rev-vdW-DF2. Only bare C atoms and chains become graphite, so any other fragments can jam the face, and delay that by over 100 K.", "rev-vdW-DF2": 648.0, "r²SCAN+rVV10": 673.0, "optB88-vdW": 648.0}, {"member": "Rh(acac)(CO)2", "note": "Its outcome depends on steps whose tops weren't found. The precursor's carbon has no sink in the model's main runs, so any that stays shuts the face, and limits the growth by assumption. A lack of deposition by the precursor alone, or a window's upper end, is therefore no sign that it's stable. In the other limit, if its carbon can also become graphite with no barrier, which may be too easy, the precursor alone first goes on depositing at 150 °C in rev-vdW-DF2. Only bare C atoms and chains become graphite, so any other fragments can jam the face, and delay that by over 100 K.", "rev-vdW-DF2": 423.0, "r²SCAN+rVV10": 448.0, "optB88-vdW": 423.0, "RPBE": 423.0}, {"member": "Rh(acac)(cod)", "note": "No temperature can be given in RPBE. The precursor's carbon has no sink in the model's main runs, so any that stays shuts the face, and limits the growth by assumption. A lack of deposition by the precursor alone, or a window's upper end, is therefore no sign that it's stable. In the other limit, if its carbon can also become graphite with no barrier, which may be too easy, the precursor alone first goes on depositing at 375 °C in rev-vdW-DF2. Only bare C atoms and chains become graphite, so any other fragments can jam the face, and delay that by over 100 K.", "rev-vdW-DF2": 648.0, "r²SCAN+rVV10": 673.0, "optB88-vdW": 723.0}, {"member": "Rh(acac)3", "note": "No temperature can be given in RPBE. The precursor's carbon has no sink in the model's main runs, so any that stays shuts the face, and limits the growth by assumption. A lack of deposition by the precursor alone, or a window's upper end, is therefore no sign that it's stable. Only bare C atoms and chains become graphite, so any other fragments can jam the face, and delay that by over 100 K.", "rev-vdW-DF2": 498.0, "r²SCAN+rVV10": 498.0, "optB88-vdW": 473.0}, {"member": "Rh(cod)Cp", "note": "No temperature can be given in RPBE. The precursor's carbon has no sink in the model's main runs, so any that stays shuts the face, and limits the growth by assumption. A lack of deposition by the precursor alone, or a window's upper end, is therefore no sign that it's stable. In the other limit, if its carbon can also become graphite with no barrier, which may be too easy, the precursor alone first goes on depositing at 375 °C in rev-vdW-DF2. Only bare C atoms and chains become graphite, so any other fragments can jam the face, and delay that by over 100 K.", "rev-vdW-DF2": 648.0, "r²SCAN+rVV10": 673.0, "optB88-vdW": 673.0}, {"member": "Rh(hfac)(CO)2", "note": "No temperature can be given in rev-vdW-DF2, r²SCAN+rVV10, optB88-vdW and RPBE. The precursor's carbon has no sink in the model's main runs, so any that stays shuts the face, and limits the growth by assumption. A lack of deposition by the precursor alone, or a window's upper end, is therefore no sign that it's stable. In the other limit, if its carbon can also become graphite with no barrier, which may be too easy, the precursor alone still stops up to 650 °C in rev-vdW-DF2. Other residues, or fragments that don't reach bare C, can still shut the face, so that is no sign of stability either."}, {"member": "RhCp(CO)2", "note": "The precursor's carbon has no sink in the model's main runs, so any that stays shuts the face, and limits the growth by assumption. A lack of deposition by the precursor alone, or a window's upper end, is therefore no sign that it's stable. In the other limit, if its carbon can also become graphite with no barrier, which may be too easy, the precursor alone first goes on depositing at 400 °C in rev-vdW-DF2. Only bare C atoms and chains become graphite, so any other fragments can jam the face, and delay that by over 100 K.", "rev-vdW-DF2": 673.0, "r²SCAN+rVV10": 673.0, "optB88-vdW": 673.0, "RPBE": 598.0}, {"member": "RhH(CO)4", "note": "Perhaps lower in optB88-vdW and RPBE. The precursor's carbon has no sink in the model's main runs, so any that stays shuts the face, and limits the growth by assumption. A lack of deposition by the precursor alone, or a window's upper end, is therefore no sign that it's stable. In the other limit, if its carbon can also become graphite with no barrier, which may be too easy, the precursor alone first goes on depositing at 75 °C in rev-vdW-DF2. Only bare C atoms and chains become graphite, so any other fragments can jam the face, and delay that by over 100 K.", "rev-vdW-DF2": 348.0, "r²SCAN+rVV10": 373.0, "optB88-vdW": 323.0, "RPBE": 323.0}, {"member": "[RhCl(CO)2]2", "note": "The precursor's carbon has no sink in the model's main runs, so any that stays shuts the face, and limits the growth by assumption. A lack of deposition by the precursor alone, or a window's upper end, is therefore no sign that it's stable. Only bare C atoms and chains become graphite, so any other fragments can jam the face, and delay that by over 100 K. RhCl3 (which is assumed to be as volatile as RhI3) leaves as fast as its vapour pressure in the model allows at 475 to 650 °C in rev-vdW-DF2; 550 to 650 °C in r²SCAN+rVV10; 525 to 650 °C in optB88-vdW. That rate is an upper bound, and the pressure can be several powers of ten off, so any etching, onset or end of growth there is unsure.", "rev-vdW-DF2": 523.0, "r²SCAN+rVV10": 573.0, "optB88-vdW": 523.0, "RPBE": 423.0}], "agreement": {"all methods but RPBE": {"on_each_member's_sign": {"agree": 17, "disagree": 0}, "on_each_pair's_order": {"agree": 101, "disagree": 1, "too_close_to_tell": 34}}, "all methods": {"on_each_member's_sign": {"agree": 17, "disagree": 0}, "on_each_pair's_order": {"agree": 91, "disagree": 8, "too_close_to_tell": 37}}, "r²SCAN+rVV10 against rev-vdW-DF2": {"on_each_member's_sign": {"agree": 17, "disagree": 0}, "on_each_pair's_order": {"agree": 108, "disagree": 0, "too_close_to_tell": 28}, "mean_difference": 26.5, "mean_absolute_difference_as_percent_of_the_mean_size": 4.8, "mean_absolute_difference_in_changes_between_members_as_percent_of_their_mean_size": 10.7}, "optB88-vdW against rev-vdW-DF2": {"on_each_member's_sign": {"agree": 17, "disagree": 0}, "on_each_pair's_order": {"agree": 105, "disagree": 1, "too_close_to_tell": 30}, "mean_difference": -1.47, "mean_absolute_difference_as_percent_of_the_mean_size": 3.4, "mean_absolute_difference_in_changes_between_members_as_percent_of_their_mean_size": 27.5}, "RPBE against rev-vdW-DF2": {"on_each_member's_sign": {"agree": 9, "disagree": 0}, "on_each_pair's_order": {"agree": 20, "disagree": 7, "too_close_to_tell": 9}, "mean_difference": -83.3, "mean_absolute_difference_as_percent_of_the_mean_size": 15.8, "mean_absolute_difference_in_changes_between_members_as_percent_of_their_mean_size": 62.9}}}, {"quantity": "the width of the film's window of self-limited growth up to 400 °C, in K (25 for each temperature in it)", "methods_and_checks": ["Our own mean-field simulations of thermal ALD on one face of the film, every 25 °C from 50 to 650 °C, with rate constants from plane-wave DFT: rev-vdW-DF2's structures and vibrations, and each functional's single points. Doses are 10 Pa of the precursor for 2 s and 100 Pa of each co-reactant for 10 s. optB88-vdW is close kin to rev-vdW-DF2, and RPBE has no dispersion, which can give a molecule a false barrier to landing. The model has only the film's own surface and buries free carbon only where a quantity says so, so it can miss the decomposition that ends a real window. It assumes that by-products never return, so that an uphill cycle can run, that a dose of Si or B limits itself, and that just one layer of a compound film can react in a cycle, and mixes freely. It also assumes that H and a co-reactant's own species don't crowd the precursor's, though in DFT's layers they do. Many windows rest on that, so a note gives rev-vdW-DF2's value with shared crowding where it differs. Each cycle has its own list of steps, whose choice can change a carbon-bearing precursor's growth hundreds of times, and decide whether there is any. A full layer can jam, since a step's products need their whole size in it, which can give a false lack of growth. Growth can be very sensitive to those sizes: making one residue 7% smaller cut one cycle's a hundredfold, and giving fragments that differ only in H their own sizes, in place of one, moved some onsets by over 200 K, in several functionals alike. Growth counts as the film's where it's near its composition, the precursor doesn't go on depositing with its residues, and no one foreign solid stays favoured, with over one atom a nm² of its foreign elements on the face, through all the doses (in unlimited growth, the precursor's) of the last cycle, or of most of the last ones where they swing. One usually is after some dose, so a real film may be impure. Growth doesn't count as self-limited where a longer dose of the precursor, or of a co-reactant with Al or Zn, was found to raise the deposit steeply, to several layers. All four functionals put every checked deposition from a halide, a carbonyl or RuO4 too far uphill, by about half of its enthalpy's mean size, so a lack of growth, or etching, may be false even where they agree. This model missed our pass mark against published processes (70% of each outcome right, and temperatures within 50 K, better than guessing their median and 75% in order). So did an earlier version, whose cases guided its changes. It ran at its own doses, on flat faces, and is fitted to no case, but wasn't built blind to any. Growth counted, self-limited or not, at any temperature that the paper tried, unless one foreign solid stayed favoured. The figures are rev-vdW-DF2's. Its new cases are too few for a pass. Of 6 processes that grew the metal, it grew it in 3, but all of those are just old cases with one more dose. In 6 that grew an oxide or a nitride, it grew no metal, but nothing else either. For 7 precursors, its temperatures of decomposition were a mean 219 K from the published ones (42% of the absolute temperature; +162 K with its sign), or 120 K (23%; +40 K) if their carbon can become graphite, against 85 K for guessing their median. Many of the published ones are only upper bounds, and one is disputed. On the old cases, which are no test of the changes, it grew the metal in 19 of the 24 that did (RPBE in 4, and rev-vdW-DF2 in 2 if every adsorbate crowds every other), and wrongly in 3 of the 11 that didn't. It was off by 78 K (16%; +58 K) in 18 lowest reported temperatures of growth, against 47 K for guessing, and by 267 K (50%; +255 K) in 8 of decomposition, or 126 K (24%; +37 K) with graphite, against 86 K. Temperatures outside 50 to 650 °C count as those ends, and without graphite 9 of the 15 precursors didn't decompose below 650 °C. Most of the processes that grew the metal burn the ligands of Ru, Rh or Ir, and none confirms the model's growth from a chloride, or of a silicide or an aluminide. The model also missed our pass mark on published processes for Co, Cu, Ni, Pt, W and four nitrides, with no silicide or aluminide among them. They were listed beforehand, but the model was then changed after runs on closely related cycles, and a few weren't calculated. In rev-vdW-DF2 it grew the metal in 13 of 15 that did (7 if every adsorbate crowds every other, and 4 in RPBE), though two of those were only a Cu precursor's own decomposition. The count stayed at 13 until more of nitrogen's steps were added, which made it 14, but that came after these results had been seen, so the gain is no test. It grew the metal in just 2 of 12 more that had been set aside as poorer tests. It grew a conducting nitride in 2 of 10 that did, and only from 450 °C. Of 28 that gave an oxide, another nitride or nothing, it wrongly grew the conductor in 11 (4 with that crowding), and nothing in 14. With O₂ or O₃ as the only co-reactant, all 12 processes of Co, Cu, Ni and W really gave oxides, but it gave the metal in 7. It was off by a mean 122 K (23% of the absolute temperature; +89 K with its sign) in 11 lowest reported temperatures of growth, most of all on the nitrides, against 79 K for guessing their median. In 11 temperatures of decomposition, many only bounds and none on Cu or Ni, it was off by 264 K (51%; +264 K), or 135 K (26%; +84 K) with graphite, against 66 K. Those figures count as 650 °C the 2 that didn't grow below that, and the 7 that didn't decompose (1 with graphite)."], "members": [{"member": "Rh(C2H4)2(acac)", "note": "With shared crowding, 0 K. The precursor's own deposition leaves 50 K of rev-vdW-DF2's window if its carbon can also become graphite with no barrier. The model keeps such atoms on top, for another dose to remove, so a real film may be less pure, or that solid. Its outcome depends on steps whose tops weren't found. The precursor's carbon has no sink in the model's main runs, so any that stays shuts the face, and limits the growth by assumption. A lack of deposition by the precursor alone, or a window's upper end, is therefore no sign that it's stable. In the other limit, if its carbon can also become graphite with no barrier, which may be too easy, the precursor alone first goes on depositing at 150 °C in rev-vdW-DF2. Only bare C atoms and chains become graphite, so any other fragments can jam the face, and delay that by over 100 K. RhO2 leaves as fast as its vapour pressure in the model allows at 350 to 400 °C in RPBE. That rate is an upper bound, and the pressure can be several powers of ten off, so any etching, onset or end of growth there is unsure. Up to 400 °C the film is etched as RhO2 in only some functionals (375 to 400 °C in RPBE), so that may be their error. At 375 °C that gas's vapour pressure is about 1e-17 Pa in rev-vdW-DF2, 1e-23 Pa in r²SCAN+rVV10, 1e-18 Pa in optB88-vdW and 1e-5 Pa in RPBE.", "r²SCAN+rVV10": 200.0, "optB88-vdW": 300.0, "RPBE": 0.0}, {"member": "Rh(C2H4)2Cp", "note": "With shared crowding, 25 K. The model keeps such atoms on top, for another dose to remove, so a real film may be less pure, or that solid. The precursor's carbon has no sink in the model's main runs, so any that stays shuts the face, and limits the growth by assumption. A lack of deposition by the precursor alone, or a window's upper end, is therefore no sign that it's stable. In the other limit, if its carbon can also become graphite with no barrier, which may be too easy, the precursor alone first goes on depositing at 350 °C in rev-vdW-DF2. Only bare C atoms and chains become graphite, so any other fragments can jam the face, and delay that by over 100 K. RhO2 leaves as fast as its vapour pressure in the model allows at 350 to 400 °C in RPBE. That rate is an upper bound, and the pressure can be several powers of ten off, so any etching, onset or end of growth there is unsure. Up to 400 °C the film is etched as RhO2 in only some functionals (375 to 400 °C in RPBE), so that may be their error. At 375 °C that gas's vapour pressure is about 1e-17 Pa in rev-vdW-DF2, 1e-23 Pa in r²SCAN+rVV10, 1e-18 Pa in optB88-vdW and 1e-5 Pa in RPBE.", "r²SCAN+rVV10": 200.0, "optB88-vdW": 275.0, "RPBE": 0.0}, {"member": "Rh(CH2CHCH2)(CO)2", "note": "With shared crowding, 0 K. The precursor's own deposition leaves 25 K of rev-vdW-DF2's window if its carbon can also become graphite with no barrier. At 200 °C rev-vdW-DF2 favours solid C after Rh(CH2CHCH2)(CO)2, by 1.22 eV an atom; and RhO2 after O2, by 0.37 eV an atom. The model keeps such atoms on top, for another dose to remove, so a real film may be less pure, or that solid. Its outcome depends on steps whose tops weren't found. The precursor's carbon has no sink in the model's main runs, so any that stays shuts the face, and limits the growth by assumption. A lack of deposition by the precursor alone, or a window's upper end, is therefore no sign that it's stable. In the other limit, if its carbon can also become graphite with no barrier, which may be too easy, the precursor alone first goes on depositing at 200 °C in rev-vdW-DF2. Only bare C atoms and chains become graphite, so any other fragments can jam the face, and delay that by over 100 K. RhO2 leaves as fast as its vapour pressure in the model allows at 350 to 400 °C in RPBE. That rate is an upper bound, and the pressure can be several powers of ten off, so any etching, onset or end of growth there is unsure.", "RPBE": 0.0}, {"member": "Rh(CH2CHCH2)3", "note": "With shared crowding, 0 K. The precursor's own deposition leaves 0 K of rev-vdW-DF2's window if its carbon can also become graphite with no barrier. The model keeps such atoms on top, for another dose to remove, so a real film may be less pure, or that solid. As the precursor lands, a ligand already lets go of much of its hold on the metal, so its binding includes that, and its first barriers aren't those of the whole molecule. Whether a search finds such a form is partly chance, and can make similar precursors' binding differ by over 2 eV. The precursor's carbon has no sink in the model's main runs, so any that stays shuts the face, and limits the growth by assumption. A lack of deposition by the precursor alone, or a window's upper end, is therefore no sign that it's stable. Only bare C atoms and chains become graphite, so any other fragments can jam the face, and delay that by over 100 K. RhO2 leaves as fast as its vapour pressure in the model allows at 350 to 400 °C in RPBE. That rate is an upper bound, and the pressure can be several powers of ten off, so any etching, onset or end of growth there is unsure. Up to 400 °C the film is etched as RhO2 in only some functionals (400 °C in RPBE), so that may be their error. At 400 °C that gas's vapour pressure is about 1e-16 Pa in rev-vdW-DF2, 1e-21 Pa in r²SCAN+rVV10, 1e-17 Pa in optB88-vdW and 1e-4 Pa in RPBE.", "r²SCAN+rVV10": 200.0}, {"member": "Rh(CH2CHCHCH2)Cp", "note": "With shared crowding, 0 K. The model keeps such atoms on top, for another dose to remove, so a real film may be less pure, or that solid. As the precursor lands, a ligand already lets go of much of its hold on the metal, so its binding includes that, and its first barriers aren't those of the whole molecule. Whether a search finds such a form is partly chance, and can make similar precursors' binding differ by over 2 eV. The precursor's carbon has no sink in the model's main runs, so any that stays shuts the face, and limits the growth by assumption. A lack of deposition by the precursor alone, or a window's upper end, is therefore no sign that it's stable. In the other limit, if its carbon can also become graphite with no barrier, which may be too easy, the precursor alone first goes on depositing at 450 °C in rev-vdW-DF2. Only bare C atoms and chains become graphite, so any other fragments can jam the face, and delay that by over 100 K. RhO2 leaves as fast as its vapour pressure in the model allows at 350 to 400 °C in RPBE. That rate is an upper bound, and the pressure can be several powers of ten off, so any etching, onset or end of growth there is unsure.", "r²SCAN+rVV10": 200.0, "optB88-vdW": 225.0}, {"member": "Rh(EtCp)(CO)2", "note": "With shared crowding, 0 K. The model keeps such atoms on top, for another dose to remove, so a real film may be less pure, or that solid. The precursor's carbon has no sink in the model's main runs, so any that stays shuts the face, and limits the growth by assumption. A lack of deposition by the precursor alone, or a window's upper end, is therefore no sign that it's stable. In the other limit, if its carbon can also become graphite with no barrier, which may be too easy, the precursor alone first goes on depositing at 325 °C in rev-vdW-DF2. Only bare C atoms and chains become graphite, so any other fragments can jam the face, and delay that by over 100 K. RhO2 leaves as fast as its vapour pressure in the model allows at 350 to 400 °C in RPBE. That rate is an upper bound, and the pressure can be several powers of ten off, so any etching, onset or end of growth there is unsure.", "r²SCAN+rVV10": 200.0, "optB88-vdW": 150.0, "RPBE": 0.0}, {"member": "Rh(EtCp)(chd)", "note": "With shared crowding, 0 K. The precursor's own deposition leaves 150 K of rev-vdW-DF2's window if its carbon can also become graphite with no barrier. The model keeps such atoms on top, for another dose to remove, so a real film may be less pure, or that solid. The precursor's carbon has no sink in the model's main runs, so any that stays shuts the face, and limits the growth by assumption. A lack of deposition by the precursor alone, or a window's upper end, is therefore no sign that it's stable. In the other limit, if its carbon can also become graphite with no barrier, which may be too easy, the precursor alone first goes on depositing at 325 °C in rev-vdW-DF2. Only bare C atoms and chains become graphite, so any other fragments can jam the face, and delay that by over 100 K. RhO2 leaves as fast as its vapour pressure in the model allows at 350 to 400 °C in RPBE. That rate is an upper bound, and the pressure can be several powers of ten off, so any etching, onset or end of growth there is unsure. Up to 400 °C the film is etched as RhO2 in only some functionals (375 to 400 °C in RPBE), so that may be their error. At 375 °C that gas's vapour pressure is about 1e-17 Pa in rev-vdW-DF2, 1e-23 Pa in r²SCAN+rVV10, 1e-18 Pa in optB88-vdW and 1e-5 Pa in RPBE.", "r²SCAN+rVV10": 200.0, "optB88-vdW": 225.0, "RPBE": 0.0}, {"member": "Rh(EtCp)(cod)", "note": "With shared crowding, 0 K. The model keeps such atoms on top, for another dose to remove, so a real film may be less pure, or that solid. Its outcome depends on steps whose tops weren't found. The precursor's carbon has no sink in the model's main runs, so any that stays shuts the face, and limits the growth by assumption. A lack of deposition by the precursor alone, or a window's upper end, is therefore no sign that it's stable. In the other limit, if its carbon can also become graphite with no barrier, which may be too easy, the precursor alone first goes on depositing at 325 °C in rev-vdW-DF2. Only bare C atoms and chains become graphite, so any other fragments can jam the face, and delay that by over 100 K. RhO2 leaves as fast as its vapour pressure in the model allows at 350 to 400 °C in RPBE. That rate is an upper bound, and the pressure can be several powers of ten off, so any etching, onset or end of growth there is unsure. At 200 °C in r²SCAN+rVV10 the cycles don't settle, but swing, and their mean is given. Such swings need the model's uniform layer, and may not be real. Up to 400 °C the film is etched as RhO2 in only some functionals (375 to 400 °C in RPBE), so that may be their error. At 375 °C that gas's vapour pressure is about 1e-17 Pa in rev-vdW-DF2, 1e-23 Pa in r²SCAN+rVV10, 1e-18 Pa in optB88-vdW and 1e-5 Pa in RPBE.", "r²SCAN+rVV10": 200.0, "optB88-vdW": 200.0, "RPBE": 0.0}, {"member": "Rh(Me-amd)(CO)2", "note": "With shared crowding, 0 K. The precursor's own deposition leaves 25 K of rev-vdW-DF2's window if its carbon can also become graphite with no barrier. The model keeps such atoms on top, for another dose to remove, so a real film may be less pure, or that solid. At 325 °C in RPBE the deposit rises in step with the precursor's dose, though the precursor alone deposits almost nothing. That run has only the shared steps, and may crowd the precursor's own O, N or Si differently, so either result may be false. The precursor's carbon has no sink in the model's main runs, so any that stays shuts the face, and limits the growth by assumption. A lack of deposition by the precursor alone, or a window's upper end, is therefore no sign that it's stable. Only bare C atoms and chains become graphite, so any other fragments can jam the face, and delay that by over 100 K. RhO2 leaves as fast as its vapour pressure in the model allows at 350 to 400 °C in RPBE. That rate is an upper bound, and the pressure can be several powers of ten off, so any etching, onset or end of growth there is unsure. Only thresholds tell the two apart, so it may still rise in step with the dose. Such swings need the model's uniform layer, and may not be real."}, {"member": "Rh(MeCp)(chd)", "note": "With shared crowding, 25 K. The model keeps such atoms on top, for another dose to remove, so a real film may be less pure, or that solid. Its outcome depends on steps whose tops weren't found. The precursor's carbon has no sink in the model's main runs, so any that stays shuts the face, and limits the growth by assumption. A lack of deposition by the precursor alone, or a window's upper end, is therefore no sign that it's stable. In the other limit, if its carbon can also become graphite with no barrier, which may be too easy, the precursor alone first goes on depositing at 375 °C in rev-vdW-DF2. Only bare C atoms and chains become graphite, so any other fragments can jam the face, and delay that by over 100 K. RhO2 leaves as fast as its vapour pressure in the model allows at 350 to 400 °C in RPBE. That rate is an upper bound, and the pressure can be several powers of ten off, so any etching, onset or end of growth there is unsure. Up to 400 °C the film is etched as RhO2 in only some functionals (375 to 400 °C in RPBE), so that may be their error. At 375 °C that gas's vapour pressure is about 1e-17 Pa in rev-vdW-DF2, 1e-23 Pa in r²SCAN+rVV10, 1e-18 Pa in optB88-vdW and 1e-5 Pa in RPBE.", "r²SCAN+rVV10": 200.0, "optB88-vdW": 225.0, "RPBE": 0.0}, {"member": "Rh(acac)(CO)2", "note": "With shared crowding, 0 K. The precursor's own deposition leaves 25 K of rev-vdW-DF2's window if its carbon can also become graphite with no barrier. At 200 °C rev-vdW-DF2 favours solid C after Rh(acac)(CO)2, by 1.11 eV an atom; and RhO2 after O2, by 0.37 eV an atom. The model keeps such atoms on top, for another dose to remove, so a real film may be less pure, or that solid. Its outcome depends on steps whose tops weren't found. The precursor's carbon has no sink in the model's main runs, so any that stays shuts the face, and limits the growth by assumption. A lack of deposition by the precursor alone, or a window's upper end, is therefore no sign that it's stable. In the other limit, if its carbon can also become graphite with no barrier, which may be too easy, the precursor alone first goes on depositing at 150 °C in rev-vdW-DF2. Only bare C atoms and chains become graphite, so any other fragments can jam the face, and delay that by over 100 K. RhO2 leaves as fast as its vapour pressure in the model allows at 350 to 400 °C in RPBE. That rate is an upper bound, and the pressure can be several powers of ten off, so any etching, onset or end of growth there is unsure.", "RPBE": 200.0}, {"member": "Rh(acac)(cod)", "note": "With shared crowding, 0 K. The precursor's own deposition leaves 200 K of rev-vdW-DF2's window if its carbon can also become graphite with no barrier. The model keeps such atoms on top, for another dose to remove, so a real film may be less pure, or that solid. The precursor's carbon has no sink in the model's main runs, so any that stays shuts the face, and limits the growth by assumption. A lack of deposition by the precursor alone, or a window's upper end, is therefore no sign that it's stable. In the other limit, if its carbon can also become graphite with no barrier, which may be too easy, the precursor alone first goes on depositing at 375 °C in rev-vdW-DF2. Only bare C atoms and chains become graphite, so any other fragments can jam the face, and delay that by over 100 K. RhO2 leaves as fast as its vapour pressure in the model allows at 350 to 400 °C in RPBE. That rate is an upper bound, and the pressure can be several powers of ten off, so any etching, onset or end of growth there is unsure. Up to 400 °C the film is etched as RhO2 in only some functionals (375 to 400 °C in RPBE), so that may be their error. At 375 °C that gas's vapour pressure is about 1e-17 Pa in rev-vdW-DF2, 1e-23 Pa in r²SCAN+rVV10, 1e-18 Pa in optB88-vdW and 1e-5 Pa in RPBE.", "r²SCAN+rVV10": 200.0, "optB88-vdW": 225.0, "RPBE": 0.0}, {"member": "Rh(acac)3", "note": "With shared crowding, 0 K. The precursor's own deposition leaves 50 K of rev-vdW-DF2's window if its carbon can also become graphite with no barrier. The model keeps such atoms on top, for another dose to remove, so a real film may be less pure, or that solid. The precursor's carbon has no sink in the model's main runs, so any that stays shuts the face, and limits the growth by assumption. A lack of deposition by the precursor alone, or a window's upper end, is therefore no sign that it's stable. Only bare C atoms and chains become graphite, so any other fragments can jam the face, and delay that by over 100 K. RhO2 leaves as fast as its vapour pressure in the model allows at 350 to 400 °C in RPBE. That rate is an upper bound, and the pressure can be several powers of ten off, so any etching, onset or end of growth there is unsure. Up to 400 °C the film is etched as RhO2 in only some functionals (375 to 400 °C in RPBE), so that may be their error. At 375 °C that gas's vapour pressure is about 1e-17 Pa in rev-vdW-DF2, 1e-23 Pa in r²SCAN+rVV10, 1e-18 Pa in optB88-vdW and 1e-5 Pa in RPBE.", "r²SCAN+rVV10": 200.0, "optB88-vdW": 250.0, "RPBE": 0.0}, {"member": "Rh(cod)Cp", "note": "With shared crowding, 0 K. The model keeps such atoms on top, for another dose to remove, so a real film may be less pure, or that solid. The precursor's carbon has no sink in the model's main runs, so any that stays shuts the face, and limits the growth by assumption. A lack of deposition by the precursor alone, or a window's upper end, is therefore no sign that it's stable. In the other limit, if its carbon can also become graphite with no barrier, which may be too easy, the precursor alone first goes on depositing at 375 °C in rev-vdW-DF2. Only bare C atoms and chains become graphite, so any other fragments can jam the face, and delay that by over 100 K. RhO2 leaves as fast as its vapour pressure in the model allows at 350 to 400 °C in RPBE. That rate is an upper bound, and the pressure can be several powers of ten off, so any etching, onset or end of growth there is unsure. Up to 400 °C the film is etched as RhO2 in only some functionals (375 to 400 °C in RPBE), so that may be their error. At 375 °C that gas's vapour pressure is about 1e-17 Pa in rev-vdW-DF2, 1e-23 Pa in r²SCAN+rVV10, 1e-18 Pa in optB88-vdW and 1e-5 Pa in RPBE.", "r²SCAN+rVV10": 200.0, "optB88-vdW": 200.0, "RPBE": 0.0}, {"member": "Rh(hfac)(CO)2", "note": "With shared crowding, 0 K. At 375 °C rev-vdW-DF2 favours solid C after Rh(hfac)(CO)2, by 0.12 eV an atom; and RhO2 after O2, by 0.37 eV an atom. The model keeps such atoms on top, for another dose to remove, so a real film may be less pure, or that solid. The precursor's carbon has no sink in the model's main runs, so any that stays shuts the face, and limits the growth by assumption. A lack of deposition by the precursor alone, or a window's upper end, is therefore no sign that it's stable. In the other limit, if its carbon can also become graphite with no barrier, which may be too easy, the precursor alone still stops up to 650 °C in rev-vdW-DF2. Other residues, or fragments that don't reach bare C, can still shut the face, so that is no sign of stability either. RhO2 leaves as fast as its vapour pressure in the model allows at 350 to 400 °C in RPBE. That rate is an upper bound, and the pressure can be several powers of ten off, so any etching, onset or end of growth there is unsure. Up to 400 °C the film is etched as RhO2 in only some functionals (375 to 400 °C in RPBE), so that may be their error. At 375 °C that gas's vapour pressure is about 1e-17 Pa in rev-vdW-DF2, 1e-23 Pa in r²SCAN+rVV10, 1e-18 Pa in optB88-vdW and 1e-5 Pa in RPBE.", "r²SCAN+rVV10": 100.0, "RPBE": 0.0}, {"member": "RhCl3", "note": "RhO2 leaves as fast as its vapour pressure in the model allows at 350 to 400 °C in RPBE. That rate is an upper bound, and the pressure can be several powers of ten off, so any etching, onset or end of growth there is unsure. In rev-vdW-DF2, if it is as volatile as RhI3, RhCl3's dose is over 10,000 times its vapour pressure at 50 to 575 °C, so it would probably just condense there. The model doesn't let it, so any growth there may be false.", "r²SCAN+rVV10": 0.0, "optB88-vdW": 0.0, "RPBE": 0.0}, {"member": "RhCp(CO)2", "note": "With shared crowding, 25 K. The model keeps such atoms on top, for another dose to remove, so a real film may be less pure, or that solid. The precursor's carbon has no sink in the model's main runs, so any that stays shuts the face, and limits the growth by assumption. A lack of deposition by the precursor alone, or a window's upper end, is therefore no sign that it's stable. In the other limit, if its carbon can also become graphite with no barrier, which may be too easy, the precursor alone first goes on depositing at 400 °C in rev-vdW-DF2. Only bare C atoms and chains become graphite, so any other fragments can jam the face, and delay that by over 100 K. RhO2 leaves as fast as its vapour pressure in the model allows at 350 to 400 °C in RPBE. That rate is an upper bound, and the pressure can be several powers of ten off, so any etching, onset or end of growth there is unsure.", "r²SCAN+rVV10": 200.0, "optB88-vdW": 300.0, "RPBE": 200.0}, {"member": "RhH(CO)4", "note": "With shared crowding, 25 K. At 75 °C rev-vdW-DF2 favours solid RhO2 after O2, by 0.36 eV an atom. The model keeps such atoms on top, for another dose to remove, so a real film may be less pure, or that solid. The precursor's carbon has no sink in the model's main runs, so any that stays shuts the face, and limits the growth by assumption. A lack of deposition by the precursor alone, or a window's upper end, is therefore no sign that it's stable. In the other limit, if its carbon can also become graphite with no barrier, which may be too easy, the precursor alone first goes on depositing at 75 °C in rev-vdW-DF2. Only bare C atoms and chains become graphite, so any other fragments can jam the face, and delay that by over 100 K. RhO2 leaves as fast as its vapour pressure in the model allows at 350 to 400 °C in RPBE. That rate is an upper bound, and the pressure can be several powers of ten off, so any etching, onset or end of growth there is unsure.", "RPBE": 0.0}, {"member": "RhH(PF3)4", "note": "RhO2 leaves as fast as its vapour pressure in the model allows at 350 to 400 °C in RPBE. That rate is an upper bound, and the pressure can be several powers of ten off, so any etching, onset or end of growth there is unsure. Only thresholds tell the two apart, so it may still rise in step with the dose. Up to 400 °C the film is etched as RhO2 in only some functionals (375 to 400 °C in RPBE), so that may be their error. At 375 °C that gas's vapour pressure is about 1e-17 Pa in rev-vdW-DF2, 1e-23 Pa in r²SCAN+rVV10, 1e-18 Pa in optB88-vdW and 1e-5 Pa in RPBE.", "r²SCAN+rVV10": 0.0, "optB88-vdW": 0.0, "RPBE": 0.0}, {"member": "[RhCl(CO)2]2", "note": "The model keeps such atoms on top, for another dose to remove, so a real film may be less pure, or that solid. The precursor's carbon has no sink in the model's main runs, so any that stays shuts the face, and limits the growth by assumption. A lack of deposition by the precursor alone, or a window's upper end, is therefore no sign that it's stable. Only bare C atoms and chains become graphite, so any other fragments can jam the face, and delay that by over 100 K. RhCl3 (which is assumed to be as volatile as RhI3) or RhO2 leaves as fast as its vapour pressure in the model allows at 475 to 650 °C in rev-vdW-DF2; 550 to 650 °C in r²SCAN+rVV10; 525 to 650 °C in optB88-vdW; 350 to 400 °C in RPBE. That rate is an upper bound, and the pressure can be several powers of ten off, so any etching, onset or end of growth there is unsure.", "RPBE": 0.0}, {"member": "[RhCl(PF3)2]2", "note": "RhCl3 (which is assumed to be as volatile as RhI3) or RhO2 leaves as fast as its vapour pressure in the model allows at 550 to 625 °C in r²SCAN+rVV10; 525 °C in optB88-vdW; 350 to 400 °C in RPBE. That rate is an upper bound, and the pressure can be several powers of ten off, so any etching, onset or end of growth there is unsure. Up to 400 °C the film is etched as RhO2 in only some functionals (375 to 400 °C in RPBE), so that may be their error. At 375 °C that gas's vapour pressure is about 1e-17 Pa in rev-vdW-DF2, 1e-23 Pa in r²SCAN+rVV10, 1e-18 Pa in optB88-vdW and 1e-5 Pa in RPBE.", "r²SCAN+rVV10": 0.0, "optB88-vdW": 0.0, "RPBE": 0.0}]}]}